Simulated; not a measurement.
{"series": "Thermal ALD on Ir(111) with NH3", "what_changes": "the metal's precursor", "about": "These values are gathered from the members' own records, and the series may have further members that aren't given here. A pair of members is compared in the methods that have both. The methods disagree on it if two put it in opposite orders, each by more than any stated margin, and it's otherwise too close to tell if one is within that margin. Signs are counted likewise. A percentage is null where the mean size is within the margin. Agreement between methods doesn't show that they're right.", "quantities": [{"quantity": "the lowest temperature at which the film grows, limited or not, in K", "methods_and_checks": ["Our own mean-field simulations of thermal ALD on one face of the film, every 25 °C from 50 to 650 °C, with rate constants from plane-wave DFT: rev-vdW-DF2's structures and vibrations, and each functional's single points. Doses are 10 Pa of the precursor for 2 s and 100 Pa of each co-reactant for 10 s. optB88-vdW is close kin to rev-vdW-DF2, and RPBE has no dispersion, which can give a molecule a false barrier to landing. The model has only the film's own surface and buries free carbon only where a quantity says so, so it can miss the decomposition that ends a real window. It assumes that by-products never return, so that an uphill cycle can run, that a dose of Si or B limits itself, and that just one layer of a compound film can react in a cycle, and mixes freely. It also assumes that H and a co-reactant's own species don't crowd the precursor's, though in DFT's layers they do. Many windows rest on that, so a note gives rev-vdW-DF2's value with shared crowding where it differs. Each cycle has its own list of steps, whose choice can change a carbon-bearing precursor's growth hundreds of times, and decide whether there is any. A full layer can jam, since a step's products need their whole size in it, which can give a false lack of growth. Growth can be very sensitive to those sizes: making one residue 7% smaller cut one cycle's a hundredfold, and giving fragments that differ only in H their own sizes, in place of one, moved some onsets by over 200 K, in several functionals alike. Growth counts as the film's where it's near its composition, the precursor doesn't go on depositing with its residues, and no one foreign solid stays favoured, with over one atom a nm² of its foreign elements on the face, through all the doses (in unlimited growth, the precursor's) of the last cycle, or of most of the last ones where they swing. One usually is after some dose, so a real film may be impure. Growth doesn't count as self-limited where a longer dose of the precursor, or of a co-reactant with Al or Zn, was found to raise the deposit steeply, to several layers. All four functionals put every checked deposition from a halide, a carbonyl or RuO4 too far uphill, by about half of its enthalpy's mean size, so a lack of growth, or etching, may be false even where they agree. This model missed our pass mark against published processes (70% of each outcome right, and temperatures within 50 K, better than guessing their median and 75% in order). So did an earlier version, whose cases guided its changes. It ran at its own doses, on flat faces, and is fitted to no case, but wasn't built blind to any. Growth counted, self-limited or not, at any temperature that the paper tried, unless one foreign solid stayed favoured. The figures are rev-vdW-DF2's. Its new cases are too few for a pass. Of 6 processes that grew the metal, it grew it in 3, but all of those are just old cases with one more dose. In 6 that grew an oxide or a nitride, it grew no metal, but nothing else either. For 7 precursors, its temperatures of decomposition were a mean 219 K from the published ones (42% of the absolute temperature; +162 K with its sign), or 120 K (23%; +40 K) if their carbon can become graphite, against 85 K for guessing their median. Many of the published ones are only upper bounds, and one is disputed. On the old cases, which are no test of the changes, it grew the metal in 19 of the 24 that did (RPBE in 4, and rev-vdW-DF2 in 2 if every adsorbate crowds every other), and wrongly in 3 of the 11 that didn't. It was off by 78 K (16%; +58 K) in 18 lowest reported temperatures of growth, against 47 K for guessing, and by 267 K (50%; +255 K) in 8 of decomposition, or 126 K (24%; +37 K) with graphite, against 86 K. Temperatures outside 50 to 650 °C count as those ends, and without graphite 9 of the 15 precursors didn't decompose below 650 °C. Most of the processes that grew the metal burn the ligands of Ru, Rh or Ir, and none confirms the model's growth from a chloride, or of a silicide or an aluminide. The model also missed our pass mark on published processes for Co, Cu, Ni, Pt, W and four nitrides, with no silicide or aluminide among them. They were listed beforehand, but the model was then changed after runs on closely related cycles, and a few weren't calculated. In rev-vdW-DF2 it grew the metal in 13 of 15 that did (7 if every adsorbate crowds every other, and 4 in RPBE), though two of those were only a Cu precursor's own decomposition. The count stayed at 13 until more of nitrogen's steps were added, which made it 14, but that came after these results had been seen, so the gain is no test. It grew the metal in just 2 of 12 more that had been set aside as poorer tests. It grew a conducting nitride in 2 of 10 that did, and only from 450 °C. Of 28 that gave an oxide, another nitride or nothing, it wrongly grew the conductor in 11 (4 with that crowding), and nothing in 14. With O₂ or O₃ as the only co-reactant, all 12 processes of Co, Cu, Ni and W really gave oxides, but it gave the metal in 7. It was off by a mean 122 K (23% of the absolute temperature; +89 K with its sign) in 11 lowest reported temperatures of growth, most of all on the nitrides, against 79 K for guessing their median. In 11 temperatures of decomposition, many only bounds and none on Cu or Ni, it was off by 264 K (51%; +264 K), or 135 K (26%; +84 K) with graphite, against 66 K. Those figures count as 650 °C the 2 that didn't grow below that, and the 7 that didn't decompose (1 with graphite)."], "members": [{"member": "Ir(C2H4)2(acac)", "note": "None up to 923 K in RPBE. With shared crowding, 648 K. The cycles already deposit from 548 K in rev-vdW-DF2 (solid C), 573 K in r²SCAN+rVV10 (solid C) and 548 K in optB88-vdW (solid C), and only the favouring of that solid keeps this from counting. How much of it would form wasn't calculated. At 375 °C rev-vdW-DF2 favours solid C after Ir(C2H4)2(acac), by 1.10 eV an atom. The model keeps such atoms on top, for another dose to remove, so a real film may be less pure, or that solid. The precursor's carbon has no sink in the model's main runs, so any that stays shuts the face, and limits the growth by assumption. A lack of deposition by the precursor alone, or a window's upper end, is therefore no sign that it's stable. In the other limit, if its carbon can also become graphite with no barrier, which may be too easy, the precursor alone first goes on depositing at 150 °C in rev-vdW-DF2. Only bare C atoms and chains become graphite, so any other fragments can jam the face, and delay that by over 100 K.", "rev-vdW-DF2": 598.0, "r²SCAN+rVV10": 623.0, "optB88-vdW": 623.0}, {"member": "Ir(C2H4)2Cp", "note": "None up to 923 K in RPBE. With shared crowding, 773 K. The cycles already deposit from 648 K in optB88-vdW (solid C), and only the favouring of that solid keeps this from counting. How much of it would form wasn't calculated. At 400 °C rev-vdW-DF2 favours solid C after Ir(C2H4)2Cp, by 0.79 eV an atom. The model keeps such atoms on top, for another dose to remove, so a real film may be less pure, or that solid. The precursor's carbon has no sink in the model's main runs, so any that stays shuts the face, and limits the growth by assumption. A lack of deposition by the precursor alone, or a window's upper end, is therefore no sign that it's stable. In the other limit, if its carbon can also become graphite with no barrier, which may be too easy, the precursor alone first goes on depositing at 400 °C in rev-vdW-DF2. Only bare C atoms and chains become graphite, so any other fragments can jam the face, and delay that by over 100 K.", "rev-vdW-DF2": 673.0, "r²SCAN+rVV10": 673.0, "optB88-vdW": 673.0}, {"member": "Ir(CH2CHCH2)(CO)3", "note": "None up to 923 K in rev-vdW-DF2, r²SCAN+rVV10, optB88-vdW and RPBE. The cycles already deposit from 348 K in rev-vdW-DF2 (solid C), 398 K in r²SCAN+rVV10 (solid C), 348 K in optB88-vdW (solid C) and 448 K in RPBE (solid C), and only the favouring of that solid keeps this from counting. How much of it would form wasn't calculated. The precursor's carbon has no sink in the model's main runs, so any that stays shuts the face, and limits the growth by assumption. A lack of deposition by the precursor alone, or a window's upper end, is therefore no sign that it's stable. In the other limit, if its carbon can also become graphite with no barrier, which may be too easy, the precursor alone first goes on depositing at 75 °C in rev-vdW-DF2. Only bare C atoms and chains become graphite, so any other fragments can jam the face, and delay that by over 100 K. "}, {"member": "Ir(CH2CHCH2)3", "note": "None up to 923 K in r²SCAN+rVV10 and RPBE. With shared crowding, none. The cycles already deposit from 573 K in rev-vdW-DF2 (solid C), 573 K in r²SCAN+rVV10 (solid C) and 573 K in optB88-vdW (solid C), and only the favouring of that solid keeps this from counting. How much of it would form wasn't calculated. At 375 °C rev-vdW-DF2 favours solid C after Ir(CH2CHCH2)3, by 1.14 eV an atom. The model keeps such atoms on top, for another dose to remove, so a real film may be less pure, or that solid. As the precursor lands, a ligand already lets go of much of its hold on the metal, so its binding includes that, and its first barriers aren't those of the whole molecule. Whether a search finds such a form is partly chance, and can make similar precursors' binding differ by over 2 eV. The precursor's carbon has no sink in the model's main runs, so any that stays shuts the face, and limits the growth by assumption. A lack of deposition by the precursor alone, or a window's upper end, is therefore no sign that it's stable. In the other limit, if its carbon can also become graphite with no barrier, which may be too easy, the precursor alone first goes on depositing at 200 °C in rev-vdW-DF2. Only bare C atoms and chains become graphite, so any other fragments can jam the face, and delay that by over 100 K.", "rev-vdW-DF2": 623.0, "optB88-vdW": 623.0}, {"member": "Ir(CH2CHCHCH2)Cp", "note": "None up to 923 K in RPBE. With shared crowding, none. The cycles already deposit from 698 K in r²SCAN+rVV10 (solid C), and only the favouring of that solid keeps this from counting. How much of it would form wasn't calculated. At 450 °C rev-vdW-DF2 favours solid C after Ir(CH2CHCHCH2)Cp, by 1.03 eV an atom. The model keeps such atoms on top, for another dose to remove, so a real film may be less pure, or that solid. The precursor's carbon has no sink in the model's main runs, so any that stays shuts the face, and limits the growth by assumption. A lack of deposition by the precursor alone, or a window's upper end, is therefore no sign that it's stable. In the other limit, if its carbon can also become graphite with no barrier, which may be too easy, the precursor alone first goes on depositing at 475 °C in rev-vdW-DF2. Only bare C atoms and chains become graphite, so any other fragments can jam the face, and delay that by over 100 K.", "rev-vdW-DF2": 723.0, "r²SCAN+rVV10": 723.0, "optB88-vdW": 698.0}, {"member": "Ir(EtCp)(CO)2", "note": "None up to 923 K in optB88-vdW and RPBE. With shared crowding, 373 K. The cycles already deposit from 498 K in rev-vdW-DF2 (solid C), 648 K in r²SCAN+rVV10 (solid C), 473 K in optB88-vdW (solid C) and 573 K in RPBE (solid C), and only the favouring of that solid keeps this from counting. How much of it would form wasn't calculated. At 400 °C rev-vdW-DF2 favours solid C after Ir(EtCp)(CO)2, by 0.99 eV an atom. The model keeps such atoms on top, for another dose to remove, so a real film may be less pure, or that solid. At 600 to 650 °C in r²SCAN+rVV10 the deposit rises in step with the precursor's dose, though the precursor alone deposits almost nothing. That run has only the shared steps, and may crowd the precursor's own O, N or Si differently, so either result may be false. As the precursor lands, a ligand already lets go of much of its hold on the metal, so its binding includes that, and its first barriers aren't those of the whole molecule. Whether a search finds such a form is partly chance, and can make similar precursors' binding differ by over 2 eV. The precursor's carbon has no sink in the model's main runs, so any that stays shuts the face, and limits the growth by assumption. A lack of deposition by the precursor alone, or a window's upper end, is therefore no sign that it's stable. In the other limit, if its carbon can also become graphite with no barrier, which may be too easy, the precursor alone first goes on depositing at 225 °C in rev-vdW-DF2. Only bare C atoms and chains become graphite, so any other fragments can jam the face, and delay that by over 100 K. Growth counts as self-limited at 275 to 500 °C in rev-vdW-DF2; 325 to 350 °C in optB88-vdW, though it's unlimited at a lower temperature. Only thresholds tell the two apart, so it may still rise in step with the dose.", "rev-vdW-DF2": 673.0, "r²SCAN+rVV10": 673.0}, {"member": "Ir(EtCp)(chd)", "note": "None up to 923 K in RPBE. With shared crowding, 773 K. The cycles already deposit from 598 K in rev-vdW-DF2 (solid C), 623 K in r²SCAN+rVV10 (solid C) and 623 K in optB88-vdW (solid C), and only the favouring of that solid keeps this from counting. How much of it would form wasn't calculated. At 400 °C rev-vdW-DF2 favours solid C after Ir(EtCp)(chd), by 0.67 eV an atom. The model keeps such atoms on top, for another dose to remove, so a real film may be less pure, or that solid. The precursor's carbon has no sink in the model's main runs, so any that stays shuts the face, and limits the growth by assumption. A lack of deposition by the precursor alone, or a window's upper end, is therefore no sign that it's stable. In the other limit, if its carbon can also become graphite with no barrier, which may be too easy, the precursor alone first goes on depositing at 350 °C in rev-vdW-DF2. Only bare C atoms and chains become graphite, so any other fragments can jam the face, and delay that by over 100 K.", "rev-vdW-DF2": 648.0, "r²SCAN+rVV10": 673.0, "optB88-vdW": 673.0}, {"member": "Ir(EtCp)(cod)", "note": "None up to 923 K in RPBE. With shared crowding, 773 K. The cycles already deposit from 723 K in optB88-vdW (solid C), and only the favouring of that solid keeps this from counting. How much of it would form wasn't calculated. At 400 °C rev-vdW-DF2 favours solid C after Ir(EtCp)(cod), by 0.69 eV an atom. The model keeps such atoms on top, for another dose to remove, so a real film may be less pure, or that solid. The precursor's carbon has no sink in the model's main runs, so any that stays shuts the face, and limits the growth by assumption. A lack of deposition by the precursor alone, or a window's upper end, is therefore no sign that it's stable. In the other limit, if its carbon can also become graphite with no barrier, which may be too easy, the precursor alone first goes on depositing at 350 °C in rev-vdW-DF2. Only bare C atoms and chains become graphite, so any other fragments can jam the face, and delay that by over 100 K. At 450 °C in r²SCAN+rVV10 the cycles don't settle, but swing, and their mean is given. Such swings need the model's uniform layer, and may not be real.", "rev-vdW-DF2": 648.0, "r²SCAN+rVV10": 723.0, "optB88-vdW": 748.0}, {"member": "Ir(Me-amd)(CO)2", "note": "With shared crowding, none. The cycles already deposit from 448 K in rev-vdW-DF2 (solid C), 473 K in r²SCAN+rVV10 (solid C), 448 K in optB88-vdW (solid C) and 473 K in RPBE (solid C), and only the favouring of that solid keeps this from counting. How much of it would form wasn't calculated. At 300 °C rev-vdW-DF2 favours solid C after Ir(Me-amd)(CO)2, by 0.97 eV an atom. The model keeps such atoms on top, for another dose to remove, so a real film may be less pure, or that solid. The precursor's carbon has no sink in the model's main runs, so any that stays shuts the face, and limits the growth by assumption. A lack of deposition by the precursor alone, or a window's upper end, is therefore no sign that it's stable. In the other limit, if its carbon can also become graphite with no barrier, which may be too easy, the precursor alone first goes on depositing at 175 °C in rev-vdW-DF2. Only bare C atoms and chains become graphite, so any other fragments can jam the face, and delay that by over 100 K. Growth counts as self-limited at 200 to 225 and 300 °C in rev-vdW-DF2; 225 to 325 °C in r²SCAN+rVV10; 275 to 425 °C in RPBE, though it's unlimited at a lower temperature. Only thresholds tell the two apart, so it may still rise in step with the dose.", "rev-vdW-DF2": 548.0, "r²SCAN+rVV10": 548.0, "optB88-vdW": 548.0, "RPBE": 648.0}, {"member": "Ir(MeCp)(chd)", "note": "None up to 923 K in RPBE. With shared crowding, 773 K. The cycles already deposit from 598 K in rev-vdW-DF2 (solid C), 623 K in r²SCAN+rVV10 (solid C) and 623 K in optB88-vdW (solid C), and only the favouring of that solid keeps this from counting. How much of it would form wasn't calculated. At 400 °C rev-vdW-DF2 favours solid C after Ir(MeCp)(chd), by 0.67 eV an atom. The model keeps such atoms on top, for another dose to remove, so a real film may be less pure, or that solid. The precursor's carbon has no sink in the model's main runs, so any that stays shuts the face, and limits the growth by assumption. A lack of deposition by the precursor alone, or a window's upper end, is therefore no sign that it's stable. In the other limit, if its carbon can also become graphite with no barrier, which may be too easy, the precursor alone first goes on depositing at 425 °C in rev-vdW-DF2. Only bare C atoms and chains become graphite, so any other fragments can jam the face, and delay that by over 100 K.", "rev-vdW-DF2": 673.0, "r²SCAN+rVV10": 673.0, "optB88-vdW": 673.0}, {"member": "Ir(MeCp)(cod)", "note": "None up to 923 K in RPBE. The cycles already deposit from 698 K in r²SCAN+rVV10 (solid C), and only the favouring of that solid keeps this from counting. How much of it would form wasn't calculated. At 500 °C, in most or all of the last cycles, rev-vdW-DF2 favours solid C after Ir(MeCp)(cod), by 1.19 eV an atom. The model keeps such atoms on top, for another dose to remove, so a real film may be less pure, or that solid. The precursor's carbon has no sink in the model's main runs, so any that stays shuts the face, and limits the growth by assumption. A lack of deposition by the precursor alone, or a window's upper end, is therefore no sign that it's stable. In the other limit, if its carbon can also become graphite with no barrier, which may be too easy, the precursor alone first goes on depositing at 400 °C in rev-vdW-DF2. Only bare C atoms and chains become graphite, so any other fragments can jam the face, and delay that by over 100 K. At 500 °C in rev-vdW-DF2; 575 °C in r²SCAN+rVV10 the cycles don't settle, but swing, and their mean is given. Such swings need the model's uniform layer, and may not be real.", "rev-vdW-DF2": 773.0, "r²SCAN+rVV10": 848.0, "optB88-vdW": 748.0}, {"member": "Ir(acac)(CO)2", "note": "None up to 923 K in rev-vdW-DF2 and optB88-vdW. The cycles already deposit from 548 K in rev-vdW-DF2 (solid C), 573 K in r²SCAN+rVV10 (solid C) and 548 K in optB88-vdW (solid C), and only the favouring of that solid keeps this from counting. How much of it would form wasn't calculated. The precursor's carbon has no sink in the model's main runs, so any that stays shuts the face, and limits the growth by assumption. A lack of deposition by the precursor alone, or a window's upper end, is therefore no sign that it's stable. In the other limit, if its carbon can also become graphite with no barrier, which may be too easy, the precursor alone first goes on depositing at 175 °C in rev-vdW-DF2. Only bare C atoms and chains become graphite, so any other fragments can jam the face, and delay that by over 100 K.", "r²SCAN+rVV10": 623.0, "RPBE": 673.0}, {"member": "Ir(acac)3", "note": "None up to 923 K in RPBE. With shared crowding, 698 K. The cycles already deposit from 548 K in rev-vdW-DF2 (solid C), 573 K in r²SCAN+rVV10 (solid C) and 548 K in optB88-vdW (solid C), and only the favouring of that solid keeps this from counting. How much of it would form wasn't calculated. At 375 °C rev-vdW-DF2 favours solid C after Ir(acac)3, by 0.80 eV an atom. The model keeps such atoms on top, for another dose to remove, so a real film may be less pure, or that solid. The precursor's carbon has no sink in the model's main runs, so any that stays shuts the face, and limits the growth by assumption. A lack of deposition by the precursor alone, or a window's upper end, is therefore no sign that it's stable. In the other limit, if its carbon can also become graphite with no barrier, which may be too easy, the precursor alone first goes on depositing at 225 °C in rev-vdW-DF2. Only bare C atoms and chains become graphite, so any other fragments can jam the face, and delay that by over 100 K. At 275 °C in optB88-vdW the cycles don't settle, but swing, and their mean is given. Such swings need the model's uniform layer, and may not be real.", "rev-vdW-DF2": 598.0, "r²SCAN+rVV10": 623.0, "optB88-vdW": 598.0}, {"member": "Ir(cod)Cp", "note": "None up to 923 K in RPBE. With shared crowding, 798 K. The cycles already deposit from 748 K in optB88-vdW (solid C), and only the favouring of that solid keeps this from counting. How much of it would form wasn't calculated. At 450 °C rev-vdW-DF2 favours solid C after Ir(cod)Cp, by 1.16 eV an atom. The model keeps such atoms on top, for another dose to remove, so a real film may be less pure, or that solid. The precursor's carbon has no sink in the model's main runs, so any that stays shuts the face, and limits the growth by assumption. A lack of deposition by the precursor alone, or a window's upper end, is therefore no sign that it's stable. In the other limit, if its carbon can also become graphite with no barrier, which may be too easy, the precursor alone first goes on depositing at 450 °C in rev-vdW-DF2. Only bare C atoms and chains become graphite, so any other fragments can jam the face, and delay that by over 100 K. At 500 °C in r²SCAN+rVV10 the cycles don't settle, but swing, and their mean is given. Such swings need the model's uniform layer, and may not be real.", "rev-vdW-DF2": 723.0, "r²SCAN+rVV10": 773.0, "optB88-vdW": 773.0}, {"member": "Ir(hfac)(CO)2", "note": "None up to 923 K in RPBE. With shared crowding, 723 K. The cycles already deposit from 523 K in rev-vdW-DF2 (solid C), 573 K in r²SCAN+rVV10 (solid C) and 523 K in optB88-vdW (solid C), and only the favouring of that solid keeps this from counting. How much of it would form wasn't calculated. At 375 °C rev-vdW-DF2 favours solid C after Ir(hfac)(CO)2, by 0.83 eV an atom. The model keeps such atoms on top, for another dose to remove, so a real film may be less pure, or that solid. The precursor's carbon has no sink in the model's main runs, so any that stays shuts the face, and limits the growth by assumption. A lack of deposition by the precursor alone, or a window's upper end, is therefore no sign that it's stable. In the other limit, if its carbon can also become graphite with no barrier, which may be too easy, the precursor alone still stops up to 650 °C in rev-vdW-DF2. Other residues, or fragments that don't reach bare C, can still shut the face, so that is no sign of stability either.", "rev-vdW-DF2": 598.0, "r²SCAN+rVV10": 623.0, "optB88-vdW": 598.0}, {"member": "IrCl(CO)3", "note": "The precursor's carbon has no sink in the model's main runs, so any that stays shuts the face, and limits the growth by assumption. A lack of deposition by the precursor alone, or a window's upper end, is therefore no sign that it's stable. In the other limit, if its carbon can also become graphite with no barrier, which may be too easy, the precursor alone first goes on depositing at 200 °C in rev-vdW-DF2. Only bare C atoms and chains become graphite, so any other fragments can jam the face, and delay that by over 100 K. IrCl3 (which is assumed to be as volatile as IrI3) leaves as fast as its vapour pressure in the model allows at 525 to 600 °C in rev-vdW-DF2; 575 to 650 °C in r²SCAN+rVV10; 550 to 650 °C in optB88-vdW. That rate is an upper bound, and the pressure can be several powers of ten off, so any etching, onset or end of growth there is unsure. At 200 to 250 °C in rev-vdW-DF2; 250 to 275 °C in r²SCAN+rVV10; 200 to 225 °C in optB88-vdW the face grows under a layer of IrCl3*, whose volatility is assumed and whose size is rough, so that growth may be false.", "rev-vdW-DF2": 473.0, "r²SCAN+rVV10": 523.0, "optB88-vdW": 473.0, "RPBE": 473.0}, {"member": "IrCl3", "note": "In rev-vdW-DF2, if it is as volatile as IrI3, IrCl3's dose is over 10,000 times its vapour pressure at 50 to 600 °C, so it would probably just condense there. The model doesn't let it, so any growth there may be false.", "rev-vdW-DF2": 473.0, "r²SCAN+rVV10": 523.0, "optB88-vdW": 473.0, "RPBE": 473.0}, {"member": "IrCp(CO)2", "note": "With shared crowding, 798 K. The cycles already deposit from 698 K in RPBE (solid C), and only the favouring of that solid keeps this from counting. How much of it would form wasn't calculated. At 475 °C rev-vdW-DF2 favours solid C after IrCp(CO)2, by 1.36 eV an atom. The model keeps such atoms on top, for another dose to remove, so a real film may be less pure, or that solid. As the precursor lands, a ligand already lets go of much of its hold on the metal, so its binding includes that, and its first barriers aren't those of the whole molecule. Whether a search finds such a form is partly chance, and can make similar precursors' binding differ by over 2 eV. The precursor's carbon has no sink in the model's main runs, so any that stays shuts the face, and limits the growth by assumption. A lack of deposition by the precursor alone, or a window's upper end, is therefore no sign that it's stable. In the other limit, if its carbon can also become graphite with no barrier, which may be too easy, the precursor alone first goes on depositing at 450 °C in rev-vdW-DF2. Only bare C atoms and chains become graphite, so any other fragments can jam the face, and delay that by over 100 K.", "rev-vdW-DF2": 748.0, "r²SCAN+rVV10": 748.0, "optB88-vdW": 748.0, "RPBE": 823.0}, {"member": "IrF6", "note": "None up to 923 K in RPBE. With shared crowding, 823 K. Up to 400 °C the film is etched as IrF4 in only some functionals (300 to 400 °C in RPBE), so that may be their error. Whether the film grows up to 400 °C in rev-vdW-DF2 is reversed if a metal atom can join or leave the film with one halogen, as at a kink.", "rev-vdW-DF2": 773.0, "r²SCAN+rVV10": 823.0, "optB88-vdW": 748.0}, {"member": "IrH(CO)4", "note": "The precursor's carbon has no sink in the model's main runs, so any that stays shuts the face, and limits the growth by assumption. A lack of deposition by the precursor alone, or a window's upper end, is therefore no sign that it's stable. In the other limit, if its carbon can also become graphite with no barrier, which may be too easy, the precursor alone first goes on depositing at 75 °C in rev-vdW-DF2. Only bare C atoms and chains become graphite, so any other fragments can jam the face, and delay that by over 100 K.", "rev-vdW-DF2": 348.0, "r²SCAN+rVV10": 373.0, "optB88-vdW": 348.0, "RPBE": 348.0}, {"member": "IrH(PF3)4", "note": "None up to 923 K in rev-vdW-DF2 and RPBE. With shared crowding, 348 K. Growth counts as self-limited at 400 to 425 °C in r²SCAN+rVV10, though it's unlimited at a lower temperature. Only thresholds tell the two apart, so it may still rise in step with the dose. ", "r²SCAN+rVV10": 373.0, "optB88-vdW": 448.0}], "agreement": {"all methods but RPBE": {"on_each_member's_sign": {"agree": 19, "disagree": 0}, "on_each_pair's_order": {"agree": 128, "disagree": 1, "too_close_to_tell": 39}}, "all methods": {"on_each_member's_sign": {"agree": 20, "disagree": 0}, "on_each_pair's_order": {"agree": 132, "disagree": 1, "too_close_to_tell": 40}}, "rev-vdW-DF2 against r²SCAN+rVV10": {"on_each_member's_sign": {"agree": 17, "disagree": 0}, "on_each_pair's_order": {"agree": 112, "disagree": 0, "too_close_to_tell": 24}, "mean_difference": -27.9, "mean_absolute_difference_as_percent_of_the_mean_size": 4.3, "mean_absolute_difference_in_changes_between_members_as_percent_of_their_mean_size": 22.0}, "optB88-vdW against r²SCAN+rVV10": {"on_each_member's_sign": {"agree": 17, "disagree": 0}, "on_each_pair's_order": {"agree": 109, "disagree": 0, "too_close_to_tell": 27}, "mean_difference": -16.2, "mean_absolute_difference_as_percent_of_the_mean_size": 4.4, "mean_absolute_difference_in_changes_between_members_as_percent_of_their_mean_size": 27.0}, "RPBE against r²SCAN+rVV10": {"on_each_member's_sign": {"agree": 6, "disagree": 0}, "on_each_pair's_order": {"agree": 11, "disagree": 0, "too_close_to_tell": 4}, "mean_difference": 16.7, "mean_absolute_difference_as_percent_of_the_mean_size": 10.5, "mean_absolute_difference_in_changes_between_members_as_percent_of_their_mean_size": 54.5}}}, {"quantity": "the lowest temperature at which the precursor by itself goes on depositing its metal, or a carbide, nitride, oxide or phosphide of it, in K", "methods_and_checks": ["Our own mean-field simulations of thermal ALD on one face of the film, every 25 °C from 50 to 650 °C, with rate constants from plane-wave DFT: rev-vdW-DF2's structures and vibrations, and each functional's single points. Doses are 10 Pa of the precursor for 2 s and 100 Pa of each co-reactant for 10 s. optB88-vdW is close kin to rev-vdW-DF2, and RPBE has no dispersion, which can give a molecule a false barrier to landing. The model has only the film's own surface and buries free carbon only where a quantity says so, so it can miss the decomposition that ends a real window. It assumes that by-products never return, so that an uphill cycle can run, that a dose of Si or B limits itself, and that just one layer of a compound film can react in a cycle, and mixes freely. It also assumes that H and a co-reactant's own species don't crowd the precursor's, though in DFT's layers they do. Many windows rest on that, so a note gives rev-vdW-DF2's value with shared crowding where it differs. Each cycle has its own list of steps, whose choice can change a carbon-bearing precursor's growth hundreds of times, and decide whether there is any. A full layer can jam, since a step's products need their whole size in it, which can give a false lack of growth. Growth can be very sensitive to those sizes: making one residue 7% smaller cut one cycle's a hundredfold, and giving fragments that differ only in H their own sizes, in place of one, moved some onsets by over 200 K, in several functionals alike. Growth counts as the film's where it's near its composition, the precursor doesn't go on depositing with its residues, and no one foreign solid stays favoured, with over one atom a nm² of its foreign elements on the face, through all the doses (in unlimited growth, the precursor's) of the last cycle, or of most of the last ones where they swing. One usually is after some dose, so a real film may be impure. Growth doesn't count as self-limited where a longer dose of the precursor, or of a co-reactant with Al or Zn, was found to raise the deposit steeply, to several layers. All four functionals put every checked deposition from a halide, a carbonyl or RuO4 too far uphill, by about half of its enthalpy's mean size, so a lack of growth, or etching, may be false even where they agree. This model missed our pass mark against published processes (70% of each outcome right, and temperatures within 50 K, better than guessing their median and 75% in order). So did an earlier version, whose cases guided its changes. It ran at its own doses, on flat faces, and is fitted to no case, but wasn't built blind to any. Growth counted, self-limited or not, at any temperature that the paper tried, unless one foreign solid stayed favoured. The figures are rev-vdW-DF2's. Its new cases are too few for a pass. Of 6 processes that grew the metal, it grew it in 3, but all of those are just old cases with one more dose. In 6 that grew an oxide or a nitride, it grew no metal, but nothing else either. For 7 precursors, its temperatures of decomposition were a mean 219 K from the published ones (42% of the absolute temperature; +162 K with its sign), or 120 K (23%; +40 K) if their carbon can become graphite, against 85 K for guessing their median. Many of the published ones are only upper bounds, and one is disputed. On the old cases, which are no test of the changes, it grew the metal in 19 of the 24 that did (RPBE in 4, and rev-vdW-DF2 in 2 if every adsorbate crowds every other), and wrongly in 3 of the 11 that didn't. It was off by 78 K (16%; +58 K) in 18 lowest reported temperatures of growth, against 47 K for guessing, and by 267 K (50%; +255 K) in 8 of decomposition, or 126 K (24%; +37 K) with graphite, against 86 K. Temperatures outside 50 to 650 °C count as those ends, and without graphite 9 of the 15 precursors didn't decompose below 650 °C. Most of the processes that grew the metal burn the ligands of Ru, Rh or Ir, and none confirms the model's growth from a chloride, or of a silicide or an aluminide. The model also missed our pass mark on published processes for Co, Cu, Ni, Pt, W and four nitrides, with no silicide or aluminide among them. They were listed beforehand, but the model was then changed after runs on closely related cycles, and a few weren't calculated. In rev-vdW-DF2 it grew the metal in 13 of 15 that did (7 if every adsorbate crowds every other, and 4 in RPBE), though two of those were only a Cu precursor's own decomposition. The count stayed at 13 until more of nitrogen's steps were added, which made it 14, but that came after these results had been seen, so the gain is no test. It grew the metal in just 2 of 12 more that had been set aside as poorer tests. It grew a conducting nitride in 2 of 10 that did, and only from 450 °C. Of 28 that gave an oxide, another nitride or nothing, it wrongly grew the conductor in 11 (4 with that crowding), and nothing in 14. With O₂ or O₃ as the only co-reactant, all 12 processes of Co, Cu, Ni and W really gave oxides, but it gave the metal in 7. It was off by a mean 122 K (23% of the absolute temperature; +89 K with its sign) in 11 lowest reported temperatures of growth, most of all on the nitrides, against 79 K for guessing their median. In 11 temperatures of decomposition, many only bounds and none on Cu or Ni, it was off by 264 K (51%; +264 K), or 135 K (26%; +84 K) with graphite, against 66 K. Those figures count as 650 °C the 2 that didn't grow below that, and the 7 that didn't decompose (1 with graphite)."], "members": [{"member": "Ir(C2H4)2(acac)", "note": "No temperature can be given in RPBE. The precursor's carbon has no sink in the model's main runs, so any that stays shuts the face, and limits the growth by assumption. A lack of deposition by the precursor alone, or a window's upper end, is therefore no sign that it's stable. In the other limit, if its carbon can also become graphite with no barrier, which may be too easy, the precursor alone first goes on depositing at 150 °C in rev-vdW-DF2. Only bare C atoms and chains become graphite, so any other fragments can jam the face, and delay that by over 100 K.", "rev-vdW-DF2": 623.0, "r²SCAN+rVV10": 648.0, "optB88-vdW": 598.0}, {"member": "Ir(C2H4)2Cp", "note": "No temperature can be given in rev-vdW-DF2, r²SCAN+rVV10, optB88-vdW and RPBE. The precursor's carbon has no sink in the model's main runs, so any that stays shuts the face, and limits the growth by assumption. A lack of deposition by the precursor alone, or a window's upper end, is therefore no sign that it's stable. In the other limit, if its carbon can also become graphite with no barrier, which may be too easy, the precursor alone first goes on depositing at 400 °C in rev-vdW-DF2. Only bare C atoms and chains become graphite, so any other fragments can jam the face, and delay that by over 100 K."}, {"member": "Ir(CH2CHCH2)(CO)3", "note": "With shared crowding, 373 K. The precursor's carbon has no sink in the model's main runs, so any that stays shuts the face, and limits the growth by assumption. A lack of deposition by the precursor alone, or a window's upper end, is therefore no sign that it's stable. In the other limit, if its carbon can also become graphite with no barrier, which may be too easy, the precursor alone first goes on depositing at 75 °C in rev-vdW-DF2. Only bare C atoms and chains become graphite, so any other fragments can jam the face, and delay that by over 100 K.", "rev-vdW-DF2": 348.0, "r²SCAN+rVV10": 373.0, "optB88-vdW": 348.0, "RPBE": 473.0}, {"member": "Ir(CH2CHCH2)3", "note": "No temperature can be given in RPBE. With shared crowding, 623 K. As the precursor lands, a ligand already lets go of much of its hold on the metal, so its binding includes that, and its first barriers aren't those of the whole molecule. Whether a search finds such a form is partly chance, and can make similar precursors' binding differ by over 2 eV. The precursor's carbon has no sink in the model's main runs, so any that stays shuts the face, and limits the growth by assumption. A lack of deposition by the precursor alone, or a window's upper end, is therefore no sign that it's stable. In the other limit, if its carbon can also become graphite with no barrier, which may be too easy, the precursor alone first goes on depositing at 200 °C in rev-vdW-DF2. Only bare C atoms and chains become graphite, so any other fragments can jam the face, and delay that by over 100 K.", "rev-vdW-DF2": 673.0, "r²SCAN+rVV10": 573.0, "optB88-vdW": 648.0}, {"member": "Ir(CH2CHCHCH2)Cp", "note": "No temperature can be given in RPBE. With shared crowding, 773 K. The precursor's carbon has no sink in the model's main runs, so any that stays shuts the face, and limits the growth by assumption. A lack of deposition by the precursor alone, or a window's upper end, is therefore no sign that it's stable. In the other limit, if its carbon can also become graphite with no barrier, which may be too easy, the precursor alone first goes on depositing at 475 °C in rev-vdW-DF2. Only bare C atoms and chains become graphite, so any other fragments can jam the face, and delay that by over 100 K.", "rev-vdW-DF2": 848.0, "r²SCAN+rVV10": 873.0, "optB88-vdW": 848.0}, {"member": "Ir(EtCp)(CO)2", "note": "No temperature can be given in r²SCAN+rVV10. With shared crowding, 373 K. At 600 to 650 °C in r²SCAN+rVV10 the deposit rises in step with the precursor's dose, though the precursor alone deposits almost nothing. That run has only the shared steps, and may crowd the precursor's own O, N or Si differently, so either result may be false. As the precursor lands, a ligand already lets go of much of its hold on the metal, so its binding includes that, and its first barriers aren't those of the whole molecule. Whether a search finds such a form is partly chance, and can make similar precursors' binding differ by over 2 eV. The precursor's carbon has no sink in the model's main runs, so any that stays shuts the face, and limits the growth by assumption. A lack of deposition by the precursor alone, or a window's upper end, is therefore no sign that it's stable. In the other limit, if its carbon can also become graphite with no barrier, which may be too easy, the precursor alone first goes on depositing at 225 °C in rev-vdW-DF2. Only bare C atoms and chains become graphite, so any other fragments can jam the face, and delay that by over 100 K.", "rev-vdW-DF2": 523.0, "optB88-vdW": 473.0, "RPBE": 598.0}, {"member": "Ir(EtCp)(chd)", "note": "No temperature can be given in rev-vdW-DF2, r²SCAN+rVV10, optB88-vdW and RPBE. The precursor's carbon has no sink in the model's main runs, so any that stays shuts the face, and limits the growth by assumption. A lack of deposition by the precursor alone, or a window's upper end, is therefore no sign that it's stable. In the other limit, if its carbon can also become graphite with no barrier, which may be too easy, the precursor alone first goes on depositing at 350 °C in rev-vdW-DF2. Only bare C atoms and chains become graphite, so any other fragments can jam the face, and delay that by over 100 K."}, {"member": "Ir(EtCp)(cod)", "note": "No temperature can be given in rev-vdW-DF2, r²SCAN+rVV10, optB88-vdW and RPBE. The precursor's carbon has no sink in the model's main runs, so any that stays shuts the face, and limits the growth by assumption. A lack of deposition by the precursor alone, or a window's upper end, is therefore no sign that it's stable. In the other limit, if its carbon can also become graphite with no barrier, which may be too easy, the precursor alone first goes on depositing at 350 °C in rev-vdW-DF2. Only bare C atoms and chains become graphite, so any other fragments can jam the face, and delay that by over 100 K."}, {"member": "Ir(Me-amd)(CO)2", "note": "With shared crowding, 398 K. The precursor's carbon has no sink in the model's main runs, so any that stays shuts the face, and limits the growth by assumption. A lack of deposition by the precursor alone, or a window's upper end, is therefore no sign that it's stable. In the other limit, if its carbon can also become graphite with no barrier, which may be too easy, the precursor alone first goes on depositing at 175 °C in rev-vdW-DF2. Only bare C atoms and chains become graphite, so any other fragments can jam the face, and delay that by over 100 K.", "rev-vdW-DF2": 523.0, "r²SCAN+rVV10": 548.0, "optB88-vdW": 448.0, "RPBE": 473.0}, {"member": "Ir(MeCp)(chd)", "note": "No temperature can be given in rev-vdW-DF2, r²SCAN+rVV10, optB88-vdW and RPBE. The precursor's carbon has no sink in the model's main runs, so any that stays shuts the face, and limits the growth by assumption. A lack of deposition by the precursor alone, or a window's upper end, is therefore no sign that it's stable. In the other limit, if its carbon can also become graphite with no barrier, which may be too easy, the precursor alone first goes on depositing at 425 °C in rev-vdW-DF2. Only bare C atoms and chains become graphite, so any other fragments can jam the face, and delay that by over 100 K."}, {"member": "Ir(MeCp)(cod)", "note": "No temperature can be given in rev-vdW-DF2, r²SCAN+rVV10, optB88-vdW and RPBE. The precursor's carbon has no sink in the model's main runs, so any that stays shuts the face, and limits the growth by assumption. A lack of deposition by the precursor alone, or a window's upper end, is therefore no sign that it's stable. In the other limit, if its carbon can also become graphite with no barrier, which may be too easy, the precursor alone first goes on depositing at 400 °C in rev-vdW-DF2. Only bare C atoms and chains become graphite, so any other fragments can jam the face, and delay that by over 100 K."}, {"member": "Ir(acac)(CO)2", "note": "No temperature can be given in RPBE. The precursor's carbon has no sink in the model's main runs, so any that stays shuts the face, and limits the growth by assumption. A lack of deposition by the precursor alone, or a window's upper end, is therefore no sign that it's stable. In the other limit, if its carbon can also become graphite with no barrier, which may be too easy, the precursor alone first goes on depositing at 175 °C in rev-vdW-DF2. Only bare C atoms and chains become graphite, so any other fragments can jam the face, and delay that by over 100 K.", "rev-vdW-DF2": 573.0, "r²SCAN+rVV10": 598.0, "optB88-vdW": 573.0}, {"member": "Ir(acac)3", "note": "No temperature can be given in rev-vdW-DF2, r²SCAN+rVV10, optB88-vdW and RPBE. The precursor's carbon has no sink in the model's main runs, so any that stays shuts the face, and limits the growth by assumption. A lack of deposition by the precursor alone, or a window's upper end, is therefore no sign that it's stable. In the other limit, if its carbon can also become graphite with no barrier, which may be too easy, the precursor alone first goes on depositing at 225 °C in rev-vdW-DF2. Only bare C atoms and chains become graphite, so any other fragments can jam the face, and delay that by over 100 K."}, {"member": "Ir(cod)Cp", "note": "No temperature can be given in rev-vdW-DF2, r²SCAN+rVV10, optB88-vdW and RPBE. With shared crowding, 923 K. The precursor's carbon has no sink in the model's main runs, so any that stays shuts the face, and limits the growth by assumption. A lack of deposition by the precursor alone, or a window's upper end, is therefore no sign that it's stable. In the other limit, if its carbon can also become graphite with no barrier, which may be too easy, the precursor alone first goes on depositing at 450 °C in rev-vdW-DF2. Only bare C atoms and chains become graphite, so any other fragments can jam the face, and delay that by over 100 K."}, {"member": "Ir(hfac)(CO)2", "note": "No temperature can be given in rev-vdW-DF2, r²SCAN+rVV10, optB88-vdW and RPBE. The precursor's carbon has no sink in the model's main runs, so any that stays shuts the face, and limits the growth by assumption. A lack of deposition by the precursor alone, or a window's upper end, is therefore no sign that it's stable. In the other limit, if its carbon can also become graphite with no barrier, which may be too easy, the precursor alone still stops up to 650 °C in rev-vdW-DF2. Other residues, or fragments that don't reach bare C, can still shut the face, so that is no sign of stability either."}, {"member": "IrCl(CO)3", "note": "The precursor's carbon has no sink in the model's main runs, so any that stays shuts the face, and limits the growth by assumption. A lack of deposition by the precursor alone, or a window's upper end, is therefore no sign that it's stable. In the other limit, if its carbon can also become graphite with no barrier, which may be too easy, the precursor alone first goes on depositing at 200 °C in rev-vdW-DF2. Only bare C atoms and chains become graphite, so any other fragments can jam the face, and delay that by over 100 K. IrCl3 (which is assumed to be as volatile as IrI3) leaves as fast as its vapour pressure in the model allows at 525 to 600 °C in rev-vdW-DF2; 575 to 650 °C in r²SCAN+rVV10; 550 to 650 °C in optB88-vdW. That rate is an upper bound, and the pressure can be several powers of ten off, so any etching, onset or end of growth there is unsure.", "rev-vdW-DF2": 473.0, "r²SCAN+rVV10": 523.0, "optB88-vdW": 498.0, "RPBE": 498.0}, {"member": "IrCl3", "note": "In rev-vdW-DF2, if it is as volatile as IrI3, IrCl3's dose is over 10,000 times its vapour pressure at 50 to 600 °C, so it would probably just condense there. The model doesn't let it, so any growth there may be false.", "rev-vdW-DF2": 498.0, "r²SCAN+rVV10": 548.0, "optB88-vdW": 498.0, "RPBE": 498.0}, {"member": "IrCp(CO)2", "note": "No temperature can be given in rev-vdW-DF2, r²SCAN+rVV10, optB88-vdW and RPBE. As the precursor lands, a ligand already lets go of much of its hold on the metal, so its binding includes that, and its first barriers aren't those of the whole molecule. Whether a search finds such a form is partly chance, and can make similar precursors' binding differ by over 2 eV. The precursor's carbon has no sink in the model's main runs, so any that stays shuts the face, and limits the growth by assumption. A lack of deposition by the precursor alone, or a window's upper end, is therefore no sign that it's stable. In the other limit, if its carbon can also become graphite with no barrier, which may be too easy, the precursor alone first goes on depositing at 450 °C in rev-vdW-DF2. Only bare C atoms and chains become graphite, so any other fragments can jam the face, and delay that by over 100 K."}, {"member": "IrF6", "note": "None up to 923 K in rev-vdW-DF2, r²SCAN+rVV10, optB88-vdW and RPBE."}, {"member": "IrH(CO)4", "note": "With shared crowding, 373 K. The precursor's carbon has no sink in the model's main runs, so any that stays shuts the face, and limits the growth by assumption. A lack of deposition by the precursor alone, or a window's upper end, is therefore no sign that it's stable. In the other limit, if its carbon can also become graphite with no barrier, which may be too easy, the precursor alone first goes on depositing at 75 °C in rev-vdW-DF2. Only bare C atoms and chains become graphite, so any other fragments can jam the face, and delay that by over 100 K.", "rev-vdW-DF2": 348.0, "r²SCAN+rVV10": 373.0, "optB88-vdW": 348.0, "RPBE": 348.0}, {"member": "IrH(PF3)4", "note": "None up to 923 K in rev-vdW-DF2 and RPBE.", "r²SCAN+rVV10": 373.0, "optB88-vdW": 448.0}], "agreement": {"all methods but RPBE": {"on_each_member's_sign": {"agree": 11, "disagree": 0}, "on_each_pair's_order": {"agree": 39, "disagree": 2, "too_close_to_tell": 13}}, "all methods": {"on_each_member's_sign": {"agree": 11, "disagree": 0}, "on_each_pair's_order": {"agree": 36, "disagree": 2, "too_close_to_tell": 16}}, "rev-vdW-DF2 against optB88-vdW": {"on_each_member's_sign": {"agree": 10, "disagree": 0}, "on_each_pair's_order": {"agree": 37, "disagree": 1, "too_close_to_tell": 7}, "mean_difference": 15.0, "mean_absolute_difference_as_percent_of_the_mean_size": 3.8, "mean_absolute_difference_in_changes_between_members_as_percent_of_their_mean_size": 19.0}, "r²SCAN+rVV10 against optB88-vdW": {"on_each_member's_sign": {"agree": 10, "disagree": 0}, "on_each_pair's_order": {"agree": 33, "disagree": 1, "too_close_to_tell": 11}, "mean_difference": 17.5, "mean_absolute_difference_as_percent_of_the_mean_size": 9.0, "mean_absolute_difference_in_changes_between_members_as_percent_of_their_mean_size": 33.3}, "RPBE against optB88-vdW": {"on_each_member's_sign": {"agree": 6, "disagree": 0}, "on_each_pair's_order": {"agree": 5, "disagree": 0, "too_close_to_tell": 10}, "mean_difference": 45.8, "mean_absolute_difference_as_percent_of_the_mean_size": 10.5, "mean_absolute_difference_in_changes_between_members_as_percent_of_their_mean_size": 83.7}}}, {"quantity": "the lowest temperature at which one dose of the precursor by itself leaves a C atom a nm² in broken ligands, in K", "methods_and_checks": ["Our own mean-field simulations of thermal ALD on one face of the film, every 25 °C from 50 to 650 °C, with rate constants from plane-wave DFT: rev-vdW-DF2's structures and vibrations, and each functional's single points. Doses are 10 Pa of the precursor for 2 s and 100 Pa of each co-reactant for 10 s. optB88-vdW is close kin to rev-vdW-DF2, and RPBE has no dispersion, which can give a molecule a false barrier to landing. The model has only the film's own surface and buries free carbon only where a quantity says so, so it can miss the decomposition that ends a real window. It assumes that by-products never return, so that an uphill cycle can run, that a dose of Si or B limits itself, and that just one layer of a compound film can react in a cycle, and mixes freely. It also assumes that H and a co-reactant's own species don't crowd the precursor's, though in DFT's layers they do. Many windows rest on that, so a note gives rev-vdW-DF2's value with shared crowding where it differs. Each cycle has its own list of steps, whose choice can change a carbon-bearing precursor's growth hundreds of times, and decide whether there is any. A full layer can jam, since a step's products need their whole size in it, which can give a false lack of growth. Growth can be very sensitive to those sizes: making one residue 7% smaller cut one cycle's a hundredfold, and giving fragments that differ only in H their own sizes, in place of one, moved some onsets by over 200 K, in several functionals alike. Growth counts as the film's where it's near its composition, the precursor doesn't go on depositing with its residues, and no one foreign solid stays favoured, with over one atom a nm² of its foreign elements on the face, through all the doses (in unlimited growth, the precursor's) of the last cycle, or of most of the last ones where they swing. One usually is after some dose, so a real film may be impure. Growth doesn't count as self-limited where a longer dose of the precursor, or of a co-reactant with Al or Zn, was found to raise the deposit steeply, to several layers. All four functionals put every checked deposition from a halide, a carbonyl or RuO4 too far uphill, by about half of its enthalpy's mean size, so a lack of growth, or etching, may be false even where they agree. This model missed our pass mark against published processes (70% of each outcome right, and temperatures within 50 K, better than guessing their median and 75% in order). So did an earlier version, whose cases guided its changes. It ran at its own doses, on flat faces, and is fitted to no case, but wasn't built blind to any. Growth counted, self-limited or not, at any temperature that the paper tried, unless one foreign solid stayed favoured. The figures are rev-vdW-DF2's. Its new cases are too few for a pass. Of 6 processes that grew the metal, it grew it in 3, but all of those are just old cases with one more dose. In 6 that grew an oxide or a nitride, it grew no metal, but nothing else either. For 7 precursors, its temperatures of decomposition were a mean 219 K from the published ones (42% of the absolute temperature; +162 K with its sign), or 120 K (23%; +40 K) if their carbon can become graphite, against 85 K for guessing their median. Many of the published ones are only upper bounds, and one is disputed. On the old cases, which are no test of the changes, it grew the metal in 19 of the 24 that did (RPBE in 4, and rev-vdW-DF2 in 2 if every adsorbate crowds every other), and wrongly in 3 of the 11 that didn't. It was off by 78 K (16%; +58 K) in 18 lowest reported temperatures of growth, against 47 K for guessing, and by 267 K (50%; +255 K) in 8 of decomposition, or 126 K (24%; +37 K) with graphite, against 86 K. Temperatures outside 50 to 650 °C count as those ends, and without graphite 9 of the 15 precursors didn't decompose below 650 °C. Most of the processes that grew the metal burn the ligands of Ru, Rh or Ir, and none confirms the model's growth from a chloride, or of a silicide or an aluminide. The model also missed our pass mark on published processes for Co, Cu, Ni, Pt, W and four nitrides, with no silicide or aluminide among them. They were listed beforehand, but the model was then changed after runs on closely related cycles, and a few weren't calculated. In rev-vdW-DF2 it grew the metal in 13 of 15 that did (7 if every adsorbate crowds every other, and 4 in RPBE), though two of those were only a Cu precursor's own decomposition. The count stayed at 13 until more of nitrogen's steps were added, which made it 14, but that came after these results had been seen, so the gain is no test. It grew the metal in just 2 of 12 more that had been set aside as poorer tests. It grew a conducting nitride in 2 of 10 that did, and only from 450 °C. Of 28 that gave an oxide, another nitride or nothing, it wrongly grew the conductor in 11 (4 with that crowding), and nothing in 14. With O₂ or O₃ as the only co-reactant, all 12 processes of Co, Cu, Ni and W really gave oxides, but it gave the metal in 7. It was off by a mean 122 K (23% of the absolute temperature; +89 K with its sign) in 11 lowest reported temperatures of growth, most of all on the nitrides, against 79 K for guessing their median. In 11 temperatures of decomposition, many only bounds and none on Cu or Ni, it was off by 264 K (51%; +264 K), or 135 K (26%; +84 K) with graphite, against 66 K. Those figures count as 650 °C the 2 that didn't grow below that, and the 7 that didn't decompose (1 with graphite)."], "members": [{"member": "Ir(C2H4)2(acac)", "note": "None up to 923 K in RPBE. Perhaps lower in rev-vdW-DF2, r²SCAN+rVV10 and optB88-vdW. The precursor's carbon has no sink in the model's main runs, so any that stays shuts the face, and limits the growth by assumption. A lack of deposition by the precursor alone, or a window's upper end, is therefore no sign that it's stable. In the other limit, if its carbon can also become graphite with no barrier, which may be too easy, the precursor alone first goes on depositing at 150 °C in rev-vdW-DF2. Only bare C atoms and chains become graphite, so any other fragments can jam the face, and delay that by over 100 K."}, {"member": "Ir(C2H4)2Cp", "note": "None up to 923 K in RPBE. Perhaps lower in rev-vdW-DF2, r²SCAN+rVV10 and optB88-vdW. The precursor's carbon has no sink in the model's main runs, so any that stays shuts the face, and limits the growth by assumption. A lack of deposition by the precursor alone, or a window's upper end, is therefore no sign that it's stable. In the other limit, if its carbon can also become graphite with no barrier, which may be too easy, the precursor alone first goes on depositing at 400 °C in rev-vdW-DF2. Only bare C atoms and chains become graphite, so any other fragments can jam the face, and delay that by over 100 K."}, {"member": "Ir(CH2CHCH2)(CO)3", "note": "Perhaps lower in rev-vdW-DF2, r²SCAN+rVV10 and optB88-vdW. With shared crowding, 398 K. The precursor's carbon has no sink in the model's main runs, so any that stays shuts the face, and limits the growth by assumption. A lack of deposition by the precursor alone, or a window's upper end, is therefore no sign that it's stable. In the other limit, if its carbon can also become graphite with no barrier, which may be too easy, the precursor alone first goes on depositing at 75 °C in rev-vdW-DF2. Only bare C atoms and chains become graphite, so any other fragments can jam the face, and delay that by over 100 K.", "RPBE": 498.0}, {"member": "Ir(CH2CHCH2)3", "note": "None up to 923 K in RPBE. Perhaps lower in rev-vdW-DF2, r²SCAN+rVV10 and optB88-vdW. As the precursor lands, a ligand already lets go of much of its hold on the metal, so its binding includes that, and its first barriers aren't those of the whole molecule. Whether a search finds such a form is partly chance, and can make similar precursors' binding differ by over 2 eV. The precursor's carbon has no sink in the model's main runs, so any that stays shuts the face, and limits the growth by assumption. A lack of deposition by the precursor alone, or a window's upper end, is therefore no sign that it's stable. In the other limit, if its carbon can also become graphite with no barrier, which may be too easy, the precursor alone first goes on depositing at 200 °C in rev-vdW-DF2. Only bare C atoms and chains become graphite, so any other fragments can jam the face, and delay that by over 100 K."}, {"member": "Ir(CH2CHCHCH2)Cp", "note": "None up to 923 K in RPBE. Perhaps lower in rev-vdW-DF2, r²SCAN+rVV10 and optB88-vdW. The precursor's carbon has no sink in the model's main runs, so any that stays shuts the face, and limits the growth by assumption. A lack of deposition by the precursor alone, or a window's upper end, is therefore no sign that it's stable. In the other limit, if its carbon can also become graphite with no barrier, which may be too easy, the precursor alone first goes on depositing at 475 °C in rev-vdW-DF2. Only bare C atoms and chains become graphite, so any other fragments can jam the face, and delay that by over 100 K."}, {"member": "Ir(EtCp)(CO)2", "note": "Perhaps lower in rev-vdW-DF2, r²SCAN+rVV10 and optB88-vdW. At 600 to 650 °C in r²SCAN+rVV10 the deposit rises in step with the precursor's dose, though the precursor alone deposits almost nothing. That run has only the shared steps, and may crowd the precursor's own O, N or Si differently, so either result may be false. As the precursor lands, a ligand already lets go of much of its hold on the metal, so its binding includes that, and its first barriers aren't those of the whole molecule. Whether a search finds such a form is partly chance, and can make similar precursors' binding differ by over 2 eV. The precursor's carbon has no sink in the model's main runs, so any that stays shuts the face, and limits the growth by assumption. A lack of deposition by the precursor alone, or a window's upper end, is therefore no sign that it's stable. In the other limit, if its carbon can also become graphite with no barrier, which may be too easy, the precursor alone first goes on depositing at 225 °C in rev-vdW-DF2. Only bare C atoms and chains become graphite, so any other fragments can jam the face, and delay that by over 100 K.", "RPBE": 523.0}, {"member": "Ir(EtCp)(chd)", "note": "None up to 923 K in RPBE. Perhaps lower in rev-vdW-DF2, r²SCAN+rVV10 and optB88-vdW. The precursor's carbon has no sink in the model's main runs, so any that stays shuts the face, and limits the growth by assumption. A lack of deposition by the precursor alone, or a window's upper end, is therefore no sign that it's stable. In the other limit, if its carbon can also become graphite with no barrier, which may be too easy, the precursor alone first goes on depositing at 350 °C in rev-vdW-DF2. Only bare C atoms and chains become graphite, so any other fragments can jam the face, and delay that by over 100 K."}, {"member": "Ir(EtCp)(cod)", "note": "None up to 923 K in RPBE. Perhaps lower in rev-vdW-DF2, r²SCAN+rVV10 and optB88-vdW. The precursor's carbon has no sink in the model's main runs, so any that stays shuts the face, and limits the growth by assumption. A lack of deposition by the precursor alone, or a window's upper end, is therefore no sign that it's stable. In the other limit, if its carbon can also become graphite with no barrier, which may be too easy, the precursor alone first goes on depositing at 350 °C in rev-vdW-DF2. Only bare C atoms and chains become graphite, so any other fragments can jam the face, and delay that by over 100 K."}, {"member": "Ir(Me-amd)(CO)2", "note": "Perhaps lower in rev-vdW-DF2, r²SCAN+rVV10 and optB88-vdW. The precursor's carbon has no sink in the model's main runs, so any that stays shuts the face, and limits the growth by assumption. A lack of deposition by the precursor alone, or a window's upper end, is therefore no sign that it's stable. In the other limit, if its carbon can also become graphite with no barrier, which may be too easy, the precursor alone first goes on depositing at 175 °C in rev-vdW-DF2. Only bare C atoms and chains become graphite, so any other fragments can jam the face, and delay that by over 100 K.", "RPBE": 448.0}, {"member": "Ir(MeCp)(chd)", "note": "None up to 923 K in RPBE. Perhaps lower in rev-vdW-DF2, r²SCAN+rVV10 and optB88-vdW. The precursor's carbon has no sink in the model's main runs, so any that stays shuts the face, and limits the growth by assumption. A lack of deposition by the precursor alone, or a window's upper end, is therefore no sign that it's stable. In the other limit, if its carbon can also become graphite with no barrier, which may be too easy, the precursor alone first goes on depositing at 425 °C in rev-vdW-DF2. Only bare C atoms and chains become graphite, so any other fragments can jam the face, and delay that by over 100 K."}, {"member": "Ir(MeCp)(cod)", "note": "None up to 923 K in RPBE. Perhaps lower in rev-vdW-DF2, r²SCAN+rVV10 and optB88-vdW. The precursor's carbon has no sink in the model's main runs, so any that stays shuts the face, and limits the growth by assumption. A lack of deposition by the precursor alone, or a window's upper end, is therefore no sign that it's stable. In the other limit, if its carbon can also become graphite with no barrier, which may be too easy, the precursor alone first goes on depositing at 400 °C in rev-vdW-DF2. Only bare C atoms and chains become graphite, so any other fragments can jam the face, and delay that by over 100 K."}, {"member": "Ir(acac)(CO)2", "note": "None up to 923 K in RPBE. Perhaps lower in rev-vdW-DF2, r²SCAN+rVV10 and optB88-vdW. The precursor's carbon has no sink in the model's main runs, so any that stays shuts the face, and limits the growth by assumption. A lack of deposition by the precursor alone, or a window's upper end, is therefore no sign that it's stable. In the other limit, if its carbon can also become graphite with no barrier, which may be too easy, the precursor alone first goes on depositing at 175 °C in rev-vdW-DF2. Only bare C atoms and chains become graphite, so any other fragments can jam the face, and delay that by over 100 K."}, {"member": "Ir(acac)3", "note": "None up to 923 K in RPBE. Perhaps lower in rev-vdW-DF2, r²SCAN+rVV10 and optB88-vdW. The precursor's carbon has no sink in the model's main runs, so any that stays shuts the face, and limits the growth by assumption. A lack of deposition by the precursor alone, or a window's upper end, is therefore no sign that it's stable. In the other limit, if its carbon can also become graphite with no barrier, which may be too easy, the precursor alone first goes on depositing at 225 °C in rev-vdW-DF2. Only bare C atoms and chains become graphite, so any other fragments can jam the face, and delay that by over 100 K."}, {"member": "Ir(cod)Cp", "note": "None up to 923 K in RPBE. Perhaps lower in rev-vdW-DF2, r²SCAN+rVV10 and optB88-vdW. The precursor's carbon has no sink in the model's main runs, so any that stays shuts the face, and limits the growth by assumption. A lack of deposition by the precursor alone, or a window's upper end, is therefore no sign that it's stable. In the other limit, if its carbon can also become graphite with no barrier, which may be too easy, the precursor alone first goes on depositing at 450 °C in rev-vdW-DF2. Only bare C atoms and chains become graphite, so any other fragments can jam the face, and delay that by over 100 K."}, {"member": "Ir(hfac)(CO)2", "note": "None up to 923 K in RPBE. Perhaps lower in rev-vdW-DF2, r²SCAN+rVV10 and optB88-vdW. The precursor's carbon has no sink in the model's main runs, so any that stays shuts the face, and limits the growth by assumption. A lack of deposition by the precursor alone, or a window's upper end, is therefore no sign that it's stable. In the other limit, if its carbon can also become graphite with no barrier, which may be too easy, the precursor alone still stops up to 650 °C in rev-vdW-DF2. Other residues, or fragments that don't reach bare C, can still shut the face, so that is no sign of stability either."}, {"member": "IrCl(CO)3", "note": "None up to 923 K in rev-vdW-DF2, r²SCAN+rVV10, optB88-vdW and RPBE. The precursor's carbon has no sink in the model's main runs, so any that stays shuts the face, and limits the growth by assumption. A lack of deposition by the precursor alone, or a window's upper end, is therefore no sign that it's stable. In the other limit, if its carbon can also become graphite with no barrier, which may be too easy, the precursor alone first goes on depositing at 200 °C in rev-vdW-DF2. Only bare C atoms and chains become graphite, so any other fragments can jam the face, and delay that by over 100 K. IrCl3 (which is assumed to be as volatile as IrI3) leaves as fast as its vapour pressure in the model allows at 525 to 600 °C in rev-vdW-DF2; 575 to 650 °C in r²SCAN+rVV10; 550 to 650 °C in optB88-vdW. That rate is an upper bound, and the pressure can be several powers of ten off, so any etching, onset or end of growth there is unsure."}, {"member": "IrCp(CO)2", "note": "Perhaps lower in rev-vdW-DF2, r²SCAN+rVV10 and optB88-vdW. With shared crowding, 373 K. As the precursor lands, a ligand already lets go of much of its hold on the metal, so its binding includes that, and its first barriers aren't those of the whole molecule. Whether a search finds such a form is partly chance, and can make similar precursors' binding differ by over 2 eV. The precursor's carbon has no sink in the model's main runs, so any that stays shuts the face, and limits the growth by assumption. A lack of deposition by the precursor alone, or a window's upper end, is therefore no sign that it's stable. In the other limit, if its carbon can also become graphite with no barrier, which may be too easy, the precursor alone first goes on depositing at 450 °C in rev-vdW-DF2. Only bare C atoms and chains become graphite, so any other fragments can jam the face, and delay that by over 100 K.", "RPBE": 598.0}, {"member": "IrH(CO)4", "note": "None up to 923 K in rev-vdW-DF2, r²SCAN+rVV10, optB88-vdW and RPBE. The precursor's carbon has no sink in the model's main runs, so any that stays shuts the face, and limits the growth by assumption. A lack of deposition by the precursor alone, or a window's upper end, is therefore no sign that it's stable. In the other limit, if its carbon can also become graphite with no barrier, which may be too easy, the precursor alone first goes on depositing at 75 °C in rev-vdW-DF2. Only bare C atoms and chains become graphite, so any other fragments can jam the face, and delay that by over 100 K."}]}, {"quantity": "the lowest temperature at which the precursor by itself goes on depositing if its carbon can also become graphite with no barrier, in K", "methods_and_checks": ["Our own mean-field simulations of thermal ALD on one face of the film, every 25 °C from 50 to 650 °C, with rate constants from plane-wave DFT: rev-vdW-DF2's structures and vibrations, and each functional's single points. Doses are 10 Pa of the precursor for 2 s and 100 Pa of each co-reactant for 10 s. optB88-vdW is close kin to rev-vdW-DF2, and RPBE has no dispersion, which can give a molecule a false barrier to landing. The model has only the film's own surface and buries free carbon only where a quantity says so, so it can miss the decomposition that ends a real window. It assumes that by-products never return, so that an uphill cycle can run, that a dose of Si or B limits itself, and that just one layer of a compound film can react in a cycle, and mixes freely. It also assumes that H and a co-reactant's own species don't crowd the precursor's, though in DFT's layers they do. Many windows rest on that, so a note gives rev-vdW-DF2's value with shared crowding where it differs. Each cycle has its own list of steps, whose choice can change a carbon-bearing precursor's growth hundreds of times, and decide whether there is any. A full layer can jam, since a step's products need their whole size in it, which can give a false lack of growth. Growth can be very sensitive to those sizes: making one residue 7% smaller cut one cycle's a hundredfold, and giving fragments that differ only in H their own sizes, in place of one, moved some onsets by over 200 K, in several functionals alike. Growth counts as the film's where it's near its composition, the precursor doesn't go on depositing with its residues, and no one foreign solid stays favoured, with over one atom a nm² of its foreign elements on the face, through all the doses (in unlimited growth, the precursor's) of the last cycle, or of most of the last ones where they swing. One usually is after some dose, so a real film may be impure. Growth doesn't count as self-limited where a longer dose of the precursor, or of a co-reactant with Al or Zn, was found to raise the deposit steeply, to several layers. All four functionals put every checked deposition from a halide, a carbonyl or RuO4 too far uphill, by about half of its enthalpy's mean size, so a lack of growth, or etching, may be false even where they agree. This model missed our pass mark against published processes (70% of each outcome right, and temperatures within 50 K, better than guessing their median and 75% in order). So did an earlier version, whose cases guided its changes. It ran at its own doses, on flat faces, and is fitted to no case, but wasn't built blind to any. Growth counted, self-limited or not, at any temperature that the paper tried, unless one foreign solid stayed favoured. The figures are rev-vdW-DF2's. Its new cases are too few for a pass. Of 6 processes that grew the metal, it grew it in 3, but all of those are just old cases with one more dose. In 6 that grew an oxide or a nitride, it grew no metal, but nothing else either. For 7 precursors, its temperatures of decomposition were a mean 219 K from the published ones (42% of the absolute temperature; +162 K with its sign), or 120 K (23%; +40 K) if their carbon can become graphite, against 85 K for guessing their median. Many of the published ones are only upper bounds, and one is disputed. On the old cases, which are no test of the changes, it grew the metal in 19 of the 24 that did (RPBE in 4, and rev-vdW-DF2 in 2 if every adsorbate crowds every other), and wrongly in 3 of the 11 that didn't. It was off by 78 K (16%; +58 K) in 18 lowest reported temperatures of growth, against 47 K for guessing, and by 267 K (50%; +255 K) in 8 of decomposition, or 126 K (24%; +37 K) with graphite, against 86 K. Temperatures outside 50 to 650 °C count as those ends, and without graphite 9 of the 15 precursors didn't decompose below 650 °C. Most of the processes that grew the metal burn the ligands of Ru, Rh or Ir, and none confirms the model's growth from a chloride, or of a silicide or an aluminide. The model also missed our pass mark on published processes for Co, Cu, Ni, Pt, W and four nitrides, with no silicide or aluminide among them. They were listed beforehand, but the model was then changed after runs on closely related cycles, and a few weren't calculated. In rev-vdW-DF2 it grew the metal in 13 of 15 that did (7 if every adsorbate crowds every other, and 4 in RPBE), though two of those were only a Cu precursor's own decomposition. The count stayed at 13 until more of nitrogen's steps were added, which made it 14, but that came after these results had been seen, so the gain is no test. It grew the metal in just 2 of 12 more that had been set aside as poorer tests. It grew a conducting nitride in 2 of 10 that did, and only from 450 °C. Of 28 that gave an oxide, another nitride or nothing, it wrongly grew the conductor in 11 (4 with that crowding), and nothing in 14. With O₂ or O₃ as the only co-reactant, all 12 processes of Co, Cu, Ni and W really gave oxides, but it gave the metal in 7. It was off by a mean 122 K (23% of the absolute temperature; +89 K with its sign) in 11 lowest reported temperatures of growth, most of all on the nitrides, against 79 K for guessing their median. In 11 temperatures of decomposition, many only bounds and none on Cu or Ni, it was off by 264 K (51%; +264 K), or 135 K (26%; +84 K) with graphite, against 66 K. Those figures count as 650 °C the 2 that didn't grow below that, and the 7 that didn't decompose (1 with graphite)."], "members": [{"member": "Ir(C2H4)2(acac)", "note": "No temperature can be given in RPBE. With shared crowding, 448 K. The precursor's carbon has no sink in the model's main runs, so any that stays shuts the face, and limits the growth by assumption. A lack of deposition by the precursor alone, or a window's upper end, is therefore no sign that it's stable. In the other limit, if its carbon can also become graphite with no barrier, which may be too easy, the precursor alone first goes on depositing at 150 °C in rev-vdW-DF2. Only bare C atoms and chains become graphite, so any other fragments can jam the face, and delay that by over 100 K.", "rev-vdW-DF2": 423.0, "r²SCAN+rVV10": 473.0, "optB88-vdW": 423.0}, {"member": "Ir(C2H4)2Cp", "note": "No temperature can be given in RPBE. The precursor's carbon has no sink in the model's main runs, so any that stays shuts the face, and limits the growth by assumption. A lack of deposition by the precursor alone, or a window's upper end, is therefore no sign that it's stable. In the other limit, if its carbon can also become graphite with no barrier, which may be too easy, the precursor alone first goes on depositing at 400 °C in rev-vdW-DF2. Only bare C atoms and chains become graphite, so any other fragments can jam the face, and delay that by over 100 K.", "rev-vdW-DF2": 673.0, "r²SCAN+rVV10": 698.0, "optB88-vdW": 673.0}, {"member": "Ir(CH2CHCH2)(CO)3", "note": "With shared crowding, 373 K. The precursor's carbon has no sink in the model's main runs, so any that stays shuts the face, and limits the growth by assumption. A lack of deposition by the precursor alone, or a window's upper end, is therefore no sign that it's stable. In the other limit, if its carbon can also become graphite with no barrier, which may be too easy, the precursor alone first goes on depositing at 75 °C in rev-vdW-DF2. Only bare C atoms and chains become graphite, so any other fragments can jam the face, and delay that by over 100 K.", "rev-vdW-DF2": 348.0, "r²SCAN+rVV10": 373.0, "optB88-vdW": 348.0, "RPBE": 473.0}, {"member": "Ir(CH2CHCH2)3", "note": "No temperature can be given in RPBE. As the precursor lands, a ligand already lets go of much of its hold on the metal, so its binding includes that, and its first barriers aren't those of the whole molecule. Whether a search finds such a form is partly chance, and can make similar precursors' binding differ by over 2 eV. The precursor's carbon has no sink in the model's main runs, so any that stays shuts the face, and limits the growth by assumption. A lack of deposition by the precursor alone, or a window's upper end, is therefore no sign that it's stable. In the other limit, if its carbon can also become graphite with no barrier, which may be too easy, the precursor alone first goes on depositing at 200 °C in rev-vdW-DF2. Only bare C atoms and chains become graphite, so any other fragments can jam the face, and delay that by over 100 K.", "rev-vdW-DF2": 473.0, "r²SCAN+rVV10": 523.0, "optB88-vdW": 473.0}, {"member": "Ir(CH2CHCHCH2)Cp", "note": "No temperature can be given in RPBE. With shared crowding, 723 K. The precursor's carbon has no sink in the model's main runs, so any that stays shuts the face, and limits the growth by assumption. A lack of deposition by the precursor alone, or a window's upper end, is therefore no sign that it's stable. In the other limit, if its carbon can also become graphite with no barrier, which may be too easy, the precursor alone first goes on depositing at 475 °C in rev-vdW-DF2. Only bare C atoms and chains become graphite, so any other fragments can jam the face, and delay that by over 100 K.", "rev-vdW-DF2": 748.0, "r²SCAN+rVV10": 773.0, "optB88-vdW": 748.0}, {"member": "Ir(EtCp)(CO)2", "note": "With shared crowding, 373 K. At 600 to 650 °C in r²SCAN+rVV10 the deposit rises in step with the precursor's dose, though the precursor alone deposits almost nothing. That run has only the shared steps, and may crowd the precursor's own O, N or Si differently, so either result may be false. As the precursor lands, a ligand already lets go of much of its hold on the metal, so its binding includes that, and its first barriers aren't those of the whole molecule. Whether a search finds such a form is partly chance, and can make similar precursors' binding differ by over 2 eV. The precursor's carbon has no sink in the model's main runs, so any that stays shuts the face, and limits the growth by assumption. A lack of deposition by the precursor alone, or a window's upper end, is therefore no sign that it's stable. In the other limit, if its carbon can also become graphite with no barrier, which may be too easy, the precursor alone first goes on depositing at 225 °C in rev-vdW-DF2. Only bare C atoms and chains become graphite, so any other fragments can jam the face, and delay that by over 100 K.", "rev-vdW-DF2": 498.0, "r²SCAN+rVV10": 573.0, "optB88-vdW": 473.0, "RPBE": 598.0}, {"member": "Ir(EtCp)(chd)", "note": "No temperature can be given in RPBE. The precursor's carbon has no sink in the model's main runs, so any that stays shuts the face, and limits the growth by assumption. A lack of deposition by the precursor alone, or a window's upper end, is therefore no sign that it's stable. In the other limit, if its carbon can also become graphite with no barrier, which may be too easy, the precursor alone first goes on depositing at 350 °C in rev-vdW-DF2. Only bare C atoms and chains become graphite, so any other fragments can jam the face, and delay that by over 100 K.", "rev-vdW-DF2": 623.0, "r²SCAN+rVV10": 673.0, "optB88-vdW": 623.0}, {"member": "Ir(EtCp)(cod)", "note": "No temperature can be given in RPBE. The precursor's carbon has no sink in the model's main runs, so any that stays shuts the face, and limits the growth by assumption. A lack of deposition by the precursor alone, or a window's upper end, is therefore no sign that it's stable. In the other limit, if its carbon can also become graphite with no barrier, which may be too easy, the precursor alone first goes on depositing at 350 °C in rev-vdW-DF2. Only bare C atoms and chains become graphite, so any other fragments can jam the face, and delay that by over 100 K.", "rev-vdW-DF2": 623.0, "r²SCAN+rVV10": 698.0, "optB88-vdW": 623.0}, {"member": "Ir(Me-amd)(CO)2", "note": "With shared crowding, 398 K. The precursor's carbon has no sink in the model's main runs, so any that stays shuts the face, and limits the growth by assumption. A lack of deposition by the precursor alone, or a window's upper end, is therefore no sign that it's stable. In the other limit, if its carbon can also become graphite with no barrier, which may be too easy, the precursor alone first goes on depositing at 175 °C in rev-vdW-DF2. Only bare C atoms and chains become graphite, so any other fragments can jam the face, and delay that by over 100 K.", "rev-vdW-DF2": 448.0, "r²SCAN+rVV10": 498.0, "optB88-vdW": 448.0, "RPBE": 473.0}, {"member": "Ir(MeCp)(chd)", "note": "No temperature can be given in RPBE. With shared crowding, 673 K. The precursor's carbon has no sink in the model's main runs, so any that stays shuts the face, and limits the growth by assumption. A lack of deposition by the precursor alone, or a window's upper end, is therefore no sign that it's stable. In the other limit, if its carbon can also become graphite with no barrier, which may be too easy, the precursor alone first goes on depositing at 425 °C in rev-vdW-DF2. Only bare C atoms and chains become graphite, so any other fragments can jam the face, and delay that by over 100 K.", "rev-vdW-DF2": 698.0, "r²SCAN+rVV10": 748.0, "optB88-vdW": 673.0}, {"member": "Ir(MeCp)(cod)", "note": "No temperature can be given in RPBE. With shared crowding, 648 K. The precursor's carbon has no sink in the model's main runs, so any that stays shuts the face, and limits the growth by assumption. A lack of deposition by the precursor alone, or a window's upper end, is therefore no sign that it's stable. In the other limit, if its carbon can also become graphite with no barrier, which may be too easy, the precursor alone first goes on depositing at 400 °C in rev-vdW-DF2. Only bare C atoms and chains become graphite, so any other fragments can jam the face, and delay that by over 100 K.", "rev-vdW-DF2": 673.0, "r²SCAN+rVV10": 673.0, "optB88-vdW": 773.0}, {"member": "Ir(acac)(CO)2", "note": "The precursor's carbon has no sink in the model's main runs, so any that stays shuts the face, and limits the growth by assumption. A lack of deposition by the precursor alone, or a window's upper end, is therefore no sign that it's stable. In the other limit, if its carbon can also become graphite with no barrier, which may be too easy, the precursor alone first goes on depositing at 175 °C in rev-vdW-DF2. Only bare C atoms and chains become graphite, so any other fragments can jam the face, and delay that by over 100 K.", "rev-vdW-DF2": 448.0, "r²SCAN+rVV10": 473.0, "optB88-vdW": 448.0, "RPBE": 523.0}, {"member": "Ir(acac)3", "note": "No temperature can be given in RPBE. The precursor's carbon has no sink in the model's main runs, so any that stays shuts the face, and limits the growth by assumption. A lack of deposition by the precursor alone, or a window's upper end, is therefore no sign that it's stable. In the other limit, if its carbon can also become graphite with no barrier, which may be too easy, the precursor alone first goes on depositing at 225 °C in rev-vdW-DF2. Only bare C atoms and chains become graphite, so any other fragments can jam the face, and delay that by over 100 K.", "rev-vdW-DF2": 498.0, "r²SCAN+rVV10": 548.0, "optB88-vdW": 498.0}, {"member": "Ir(cod)Cp", "note": "No temperature can be given in RPBE. With shared crowding, 698 K. The precursor's carbon has no sink in the model's main runs, so any that stays shuts the face, and limits the growth by assumption. A lack of deposition by the precursor alone, or a window's upper end, is therefore no sign that it's stable. In the other limit, if its carbon can also become graphite with no barrier, which may be too easy, the precursor alone first goes on depositing at 450 °C in rev-vdW-DF2. Only bare C atoms and chains become graphite, so any other fragments can jam the face, and delay that by over 100 K.", "rev-vdW-DF2": 723.0, "r²SCAN+rVV10": 773.0, "optB88-vdW": 748.0}, {"member": "Ir(hfac)(CO)2", "note": "No temperature can be given in rev-vdW-DF2, r²SCAN+rVV10, optB88-vdW and RPBE. The precursor's carbon has no sink in the model's main runs, so any that stays shuts the face, and limits the growth by assumption. A lack of deposition by the precursor alone, or a window's upper end, is therefore no sign that it's stable. In the other limit, if its carbon can also become graphite with no barrier, which may be too easy, the precursor alone still stops up to 650 °C in rev-vdW-DF2. Other residues, or fragments that don't reach bare C, can still shut the face, so that is no sign of stability either."}, {"member": "IrCl(CO)3", "note": "The precursor's carbon has no sink in the model's main runs, so any that stays shuts the face, and limits the growth by assumption. A lack of deposition by the precursor alone, or a window's upper end, is therefore no sign that it's stable. In the other limit, if its carbon can also become graphite with no barrier, which may be too easy, the precursor alone first goes on depositing at 200 °C in rev-vdW-DF2. Only bare C atoms and chains become graphite, so any other fragments can jam the face, and delay that by over 100 K. IrCl3 (which is assumed to be as volatile as IrI3) leaves as fast as its vapour pressure in the model allows at 525 to 600 °C in rev-vdW-DF2; 575 to 650 °C in r²SCAN+rVV10; 550 to 650 °C in optB88-vdW. That rate is an upper bound, and the pressure can be several powers of ten off, so any etching, onset or end of growth there is unsure.", "rev-vdW-DF2": 473.0, "r²SCAN+rVV10": 523.0, "optB88-vdW": 498.0, "RPBE": 498.0}, {"member": "IrCp(CO)2", "note": "As the precursor lands, a ligand already lets go of much of its hold on the metal, so its binding includes that, and its first barriers aren't those of the whole molecule. Whether a search finds such a form is partly chance, and can make similar precursors' binding differ by over 2 eV. The precursor's carbon has no sink in the model's main runs, so any that stays shuts the face, and limits the growth by assumption. A lack of deposition by the precursor alone, or a window's upper end, is therefore no sign that it's stable. In the other limit, if its carbon can also become graphite with no barrier, which may be too easy, the precursor alone first goes on depositing at 450 °C in rev-vdW-DF2. Only bare C atoms and chains become graphite, so any other fragments can jam the face, and delay that by over 100 K.", "rev-vdW-DF2": 723.0, "r²SCAN+rVV10": 748.0, "optB88-vdW": 723.0, "RPBE": 673.0}, {"member": "IrH(CO)4", "note": "With shared crowding, 373 K. The precursor's carbon has no sink in the model's main runs, so any that stays shuts the face, and limits the growth by assumption. A lack of deposition by the precursor alone, or a window's upper end, is therefore no sign that it's stable. In the other limit, if its carbon can also become graphite with no barrier, which may be too easy, the precursor alone first goes on depositing at 75 °C in rev-vdW-DF2. Only bare C atoms and chains become graphite, so any other fragments can jam the face, and delay that by over 100 K.", "rev-vdW-DF2": 348.0, "r²SCAN+rVV10": 373.0, "optB88-vdW": 348.0, "RPBE": 348.0}], "agreement": {"all methods but RPBE": {"on_each_member's_sign": {"agree": 17, "disagree": 0}, "on_each_pair's_order": {"agree": 103, "disagree": 2, "too_close_to_tell": 31}}, "all methods": {"on_each_member's_sign": {"agree": 17, "disagree": 0}, "on_each_pair's_order": {"agree": 101, "disagree": 2, "too_close_to_tell": 33}}, "r²SCAN+rVV10 against rev-vdW-DF2": {"on_each_member's_sign": {"agree": 17, "disagree": 0}, "on_each_pair's_order": {"agree": 108, "disagree": 0, "too_close_to_tell": 28}, "mean_difference": 41.2, "mean_absolute_difference_as_percent_of_the_mean_size": 7.4, "mean_absolute_difference_in_changes_between_members_as_percent_of_their_mean_size": 13.4}, "optB88-vdW against rev-vdW-DF2": {"on_each_member's_sign": {"agree": 17, "disagree": 0}, "on_each_pair's_order": {"agree": 108, "disagree": 1, "too_close_to_tell": 27}, "mean_difference": 5.88, "mean_absolute_difference_as_percent_of_the_mean_size": 2.1, "mean_absolute_difference_in_changes_between_members_as_percent_of_their_mean_size": 13.9}, "RPBE against rev-vdW-DF2": {"on_each_member's_sign": {"agree": 7, "disagree": 0}, "on_each_pair's_order": {"agree": 14, "disagree": 0, "too_close_to_tell": 7}, "mean_difference": 42.9, "mean_absolute_difference_as_percent_of_the_mean_size": 12.2, "mean_absolute_difference_in_changes_between_members_as_percent_of_their_mean_size": 53.4}}}, {"quantity": "the width of the film's window of self-limited growth up to 400 °C, in K (25 for each temperature in it)", "methods_and_checks": ["Our own mean-field simulations of thermal ALD on one face of the film, every 25 °C from 50 to 650 °C, with rate constants from plane-wave DFT: rev-vdW-DF2's structures and vibrations, and each functional's single points. Doses are 10 Pa of the precursor for 2 s and 100 Pa of each co-reactant for 10 s. optB88-vdW is close kin to rev-vdW-DF2, and RPBE has no dispersion, which can give a molecule a false barrier to landing. The model has only the film's own surface and buries free carbon only where a quantity says so, so it can miss the decomposition that ends a real window. It assumes that by-products never return, so that an uphill cycle can run, that a dose of Si or B limits itself, and that just one layer of a compound film can react in a cycle, and mixes freely. It also assumes that H and a co-reactant's own species don't crowd the precursor's, though in DFT's layers they do. Many windows rest on that, so a note gives rev-vdW-DF2's value with shared crowding where it differs. Each cycle has its own list of steps, whose choice can change a carbon-bearing precursor's growth hundreds of times, and decide whether there is any. A full layer can jam, since a step's products need their whole size in it, which can give a false lack of growth. Growth can be very sensitive to those sizes: making one residue 7% smaller cut one cycle's a hundredfold, and giving fragments that differ only in H their own sizes, in place of one, moved some onsets by over 200 K, in several functionals alike. Growth counts as the film's where it's near its composition, the precursor doesn't go on depositing with its residues, and no one foreign solid stays favoured, with over one atom a nm² of its foreign elements on the face, through all the doses (in unlimited growth, the precursor's) of the last cycle, or of most of the last ones where they swing. One usually is after some dose, so a real film may be impure. Growth doesn't count as self-limited where a longer dose of the precursor, or of a co-reactant with Al or Zn, was found to raise the deposit steeply, to several layers. All four functionals put every checked deposition from a halide, a carbonyl or RuO4 too far uphill, by about half of its enthalpy's mean size, so a lack of growth, or etching, may be false even where they agree. This model missed our pass mark against published processes (70% of each outcome right, and temperatures within 50 K, better than guessing their median and 75% in order). So did an earlier version, whose cases guided its changes. It ran at its own doses, on flat faces, and is fitted to no case, but wasn't built blind to any. Growth counted, self-limited or not, at any temperature that the paper tried, unless one foreign solid stayed favoured. The figures are rev-vdW-DF2's. Its new cases are too few for a pass. Of 6 processes that grew the metal, it grew it in 3, but all of those are just old cases with one more dose. In 6 that grew an oxide or a nitride, it grew no metal, but nothing else either. For 7 precursors, its temperatures of decomposition were a mean 219 K from the published ones (42% of the absolute temperature; +162 K with its sign), or 120 K (23%; +40 K) if their carbon can become graphite, against 85 K for guessing their median. Many of the published ones are only upper bounds, and one is disputed. On the old cases, which are no test of the changes, it grew the metal in 19 of the 24 that did (RPBE in 4, and rev-vdW-DF2 in 2 if every adsorbate crowds every other), and wrongly in 3 of the 11 that didn't. It was off by 78 K (16%; +58 K) in 18 lowest reported temperatures of growth, against 47 K for guessing, and by 267 K (50%; +255 K) in 8 of decomposition, or 126 K (24%; +37 K) with graphite, against 86 K. Temperatures outside 50 to 650 °C count as those ends, and without graphite 9 of the 15 precursors didn't decompose below 650 °C. Most of the processes that grew the metal burn the ligands of Ru, Rh or Ir, and none confirms the model's growth from a chloride, or of a silicide or an aluminide. The model also missed our pass mark on published processes for Co, Cu, Ni, Pt, W and four nitrides, with no silicide or aluminide among them. They were listed beforehand, but the model was then changed after runs on closely related cycles, and a few weren't calculated. In rev-vdW-DF2 it grew the metal in 13 of 15 that did (7 if every adsorbate crowds every other, and 4 in RPBE), though two of those were only a Cu precursor's own decomposition. The count stayed at 13 until more of nitrogen's steps were added, which made it 14, but that came after these results had been seen, so the gain is no test. It grew the metal in just 2 of 12 more that had been set aside as poorer tests. It grew a conducting nitride in 2 of 10 that did, and only from 450 °C. Of 28 that gave an oxide, another nitride or nothing, it wrongly grew the conductor in 11 (4 with that crowding), and nothing in 14. With O₂ or O₃ as the only co-reactant, all 12 processes of Co, Cu, Ni and W really gave oxides, but it gave the metal in 7. It was off by a mean 122 K (23% of the absolute temperature; +89 K with its sign) in 11 lowest reported temperatures of growth, most of all on the nitrides, against 79 K for guessing their median. In 11 temperatures of decomposition, many only bounds and none on Cu or Ni, it was off by 264 K (51%; +264 K), or 135 K (26%; +84 K) with graphite, against 66 K. Those figures count as 650 °C the 2 that didn't grow below that, and the 7 that didn't decompose (1 with graphite)."], "members": [{"member": "Ir(C2H4)2(acac)", "note": "With shared crowding, 25 K. The precursor's own deposition leaves 0 K of rev-vdW-DF2's window if its carbon can also become graphite with no barrier. At 375 °C rev-vdW-DF2 favours solid C after Ir(C2H4)2(acac), by 1.10 eV an atom. The model keeps such atoms on top, for another dose to remove, so a real film may be less pure, or that solid. The precursor's carbon has no sink in the model's main runs, so any that stays shuts the face, and limits the growth by assumption. A lack of deposition by the precursor alone, or a window's upper end, is therefore no sign that it's stable. In the other limit, if its carbon can also become graphite with no barrier, which may be too easy, the precursor alone first goes on depositing at 150 °C in rev-vdW-DF2. Only bare C atoms and chains become graphite, so any other fragments can jam the face, and delay that by over 100 K.", "rev-vdW-DF2": 100.0, "RPBE": 0.0}, {"member": "Ir(C2H4)2Cp", "note": "With shared crowding, 0 K. The precursor's own deposition leaves 0 K of rev-vdW-DF2's window if its carbon can also become graphite with no barrier. At 400 °C rev-vdW-DF2 favours solid C after Ir(C2H4)2Cp, by 0.79 eV an atom. The model keeps such atoms on top, for another dose to remove, so a real film may be less pure, or that solid. The precursor's carbon has no sink in the model's main runs, so any that stays shuts the face, and limits the growth by assumption. A lack of deposition by the precursor alone, or a window's upper end, is therefore no sign that it's stable. In the other limit, if its carbon can also become graphite with no barrier, which may be too easy, the precursor alone first goes on depositing at 400 °C in rev-vdW-DF2. Only bare C atoms and chains become graphite, so any other fragments can jam the face, and delay that by over 100 K.", "RPBE": 0.0}, {"member": "Ir(CH2CHCH2)(CO)3", "note": "The precursor's carbon has no sink in the model's main runs, so any that stays shuts the face, and limits the growth by assumption. A lack of deposition by the precursor alone, or a window's upper end, is therefore no sign that it's stable. In the other limit, if its carbon can also become graphite with no barrier, which may be too easy, the precursor alone first goes on depositing at 75 °C in rev-vdW-DF2. Only bare C atoms and chains become graphite, so any other fragments can jam the face, and delay that by over 100 K. ", "rev-vdW-DF2": 0.0, "r²SCAN+rVV10": 0.0, "optB88-vdW": 0.0, "RPBE": 0.0}, {"member": "Ir(CH2CHCH2)3", "note": "With shared crowding, 0 K. The precursor's own deposition leaves 0 K of rev-vdW-DF2's window if its carbon can also become graphite with no barrier. At 375 °C rev-vdW-DF2 favours solid C after Ir(CH2CHCH2)3, by 1.14 eV an atom. The model keeps such atoms on top, for another dose to remove, so a real film may be less pure, or that solid. As the precursor lands, a ligand already lets go of much of its hold on the metal, so its binding includes that, and its first barriers aren't those of the whole molecule. Whether a search finds such a form is partly chance, and can make similar precursors' binding differ by over 2 eV. The precursor's carbon has no sink in the model's main runs, so any that stays shuts the face, and limits the growth by assumption. A lack of deposition by the precursor alone, or a window's upper end, is therefore no sign that it's stable. In the other limit, if its carbon can also become graphite with no barrier, which may be too easy, the precursor alone first goes on depositing at 200 °C in rev-vdW-DF2. Only bare C atoms and chains become graphite, so any other fragments can jam the face, and delay that by over 100 K.", "r²SCAN+rVV10": 0.0, "optB88-vdW": 50.0, "RPBE": 0.0}, {"member": "Ir(CH2CHCHCH2)Cp", "note": "The precursor's carbon has no sink in the model's main runs, so any that stays shuts the face, and limits the growth by assumption. A lack of deposition by the precursor alone, or a window's upper end, is therefore no sign that it's stable. In the other limit, if its carbon can also become graphite with no barrier, which may be too easy, the precursor alone first goes on depositing at 475 °C in rev-vdW-DF2. Only bare C atoms and chains become graphite, so any other fragments can jam the face, and delay that by over 100 K.", "rev-vdW-DF2": 0.0, "r²SCAN+rVV10": 0.0, "optB88-vdW": 0.0, "RPBE": 0.0}, {"member": "Ir(EtCp)(CO)2", "note": "With shared crowding, 0 K. The precursor's own deposition leaves 0 K of rev-vdW-DF2's window if its carbon can also become graphite with no barrier. At 400 °C rev-vdW-DF2 favours solid C after Ir(EtCp)(CO)2, by 0.99 eV an atom. The model keeps such atoms on top, for another dose to remove, so a real film may be less pure, or that solid. At 600 to 650 °C in r²SCAN+rVV10 the deposit rises in step with the precursor's dose, though the precursor alone deposits almost nothing. That run has only the shared steps, and may crowd the precursor's own O, N or Si differently, so either result may be false. As the precursor lands, a ligand already lets go of much of its hold on the metal, so its binding includes that, and its first barriers aren't those of the whole molecule. Whether a search finds such a form is partly chance, and can make similar precursors' binding differ by over 2 eV. The precursor's carbon has no sink in the model's main runs, so any that stays shuts the face, and limits the growth by assumption. A lack of deposition by the precursor alone, or a window's upper end, is therefore no sign that it's stable. In the other limit, if its carbon can also become graphite with no barrier, which may be too easy, the precursor alone first goes on depositing at 225 °C in rev-vdW-DF2. Only bare C atoms and chains become graphite, so any other fragments can jam the face, and delay that by over 100 K. Growth counts as self-limited at 275 to 500 °C in rev-vdW-DF2; 325 to 350 °C in optB88-vdW, though it's unlimited at a lower temperature. Only thresholds tell the two apart, so it may still rise in step with the dose.", "optB88-vdW": 0.0, "RPBE": 0.0}, {"member": "Ir(EtCp)(chd)", "note": "With shared crowding, 0 K. The precursor's own deposition leaves 0 K of rev-vdW-DF2's window if its carbon can also become graphite with no barrier. At 400 °C rev-vdW-DF2 favours solid C after Ir(EtCp)(chd), by 0.67 eV an atom. The model keeps such atoms on top, for another dose to remove, so a real film may be less pure, or that solid. The precursor's carbon has no sink in the model's main runs, so any that stays shuts the face, and limits the growth by assumption. A lack of deposition by the precursor alone, or a window's upper end, is therefore no sign that it's stable. In the other limit, if its carbon can also become graphite with no barrier, which may be too easy, the precursor alone first goes on depositing at 350 °C in rev-vdW-DF2. Only bare C atoms and chains become graphite, so any other fragments can jam the face, and delay that by over 100 K.", "rev-vdW-DF2": 50.0, "RPBE": 0.0}, {"member": "Ir(EtCp)(cod)", "note": "With shared crowding, 0 K. The precursor's own deposition leaves 0 K of rev-vdW-DF2's window if its carbon can also become graphite with no barrier. At 400 °C rev-vdW-DF2 favours solid C after Ir(EtCp)(cod), by 0.69 eV an atom. The model keeps such atoms on top, for another dose to remove, so a real film may be less pure, or that solid. The precursor's carbon has no sink in the model's main runs, so any that stays shuts the face, and limits the growth by assumption. A lack of deposition by the precursor alone, or a window's upper end, is therefore no sign that it's stable. In the other limit, if its carbon can also become graphite with no barrier, which may be too easy, the precursor alone first goes on depositing at 350 °C in rev-vdW-DF2. Only bare C atoms and chains become graphite, so any other fragments can jam the face, and delay that by over 100 K. At 450 °C in r²SCAN+rVV10 the cycles don't settle, but swing, and their mean is given. Such swings need the model's uniform layer, and may not be real.", "rev-vdW-DF2": 50.0, "r²SCAN+rVV10": 0.0, "optB88-vdW": 0.0, "RPBE": 0.0}, {"member": "Ir(Me-amd)(CO)2", "note": "With shared crowding, 0 K. The precursor's own deposition leaves 0 K of rev-vdW-DF2's window if its carbon can also become graphite with no barrier. At 300 °C rev-vdW-DF2 favours solid C after Ir(Me-amd)(CO)2, by 0.97 eV an atom. The model keeps such atoms on top, for another dose to remove, so a real film may be less pure, or that solid. The precursor's carbon has no sink in the model's main runs, so any that stays shuts the face, and limits the growth by assumption. A lack of deposition by the precursor alone, or a window's upper end, is therefore no sign that it's stable. In the other limit, if its carbon can also become graphite with no barrier, which may be too easy, the precursor alone first goes on depositing at 175 °C in rev-vdW-DF2. Only bare C atoms and chains become graphite, so any other fragments can jam the face, and delay that by over 100 K. Growth counts as self-limited at 200 to 225 and 300 °C in rev-vdW-DF2; 225 to 325 °C in r²SCAN+rVV10; 275 to 425 °C in RPBE, though it's unlimited at a lower temperature. Only thresholds tell the two apart, so it may still rise in step with the dose.", "optB88-vdW": 0.0, "RPBE": 50.0}, {"member": "Ir(MeCp)(chd)", "note": "With shared crowding, 0 K. At 400 °C rev-vdW-DF2 favours solid C after Ir(MeCp)(chd), by 0.67 eV an atom. The model keeps such atoms on top, for another dose to remove, so a real film may be less pure, or that solid. The precursor's carbon has no sink in the model's main runs, so any that stays shuts the face, and limits the growth by assumption. A lack of deposition by the precursor alone, or a window's upper end, is therefore no sign that it's stable. In the other limit, if its carbon can also become graphite with no barrier, which may be too easy, the precursor alone first goes on depositing at 425 °C in rev-vdW-DF2. Only bare C atoms and chains become graphite, so any other fragments can jam the face, and delay that by over 100 K.", "RPBE": 0.0}, {"member": "Ir(MeCp)(cod)", "note": "The precursor's carbon has no sink in the model's main runs, so any that stays shuts the face, and limits the growth by assumption. A lack of deposition by the precursor alone, or a window's upper end, is therefore no sign that it's stable. In the other limit, if its carbon can also become graphite with no barrier, which may be too easy, the precursor alone first goes on depositing at 400 °C in rev-vdW-DF2. Only bare C atoms and chains become graphite, so any other fragments can jam the face, and delay that by over 100 K. At 500 °C in rev-vdW-DF2; 575 °C in r²SCAN+rVV10 the cycles don't settle, but swing, and their mean is given. Such swings need the model's uniform layer, and may not be real.", "rev-vdW-DF2": 0.0, "r²SCAN+rVV10": 0.0, "optB88-vdW": 0.0, "RPBE": 0.0}, {"member": "Ir(acac)(CO)2", "note": "The precursor's carbon has no sink in the model's main runs, so any that stays shuts the face, and limits the growth by assumption. A lack of deposition by the precursor alone, or a window's upper end, is therefore no sign that it's stable. In the other limit, if its carbon can also become graphite with no barrier, which may be too easy, the precursor alone first goes on depositing at 175 °C in rev-vdW-DF2. Only bare C atoms and chains become graphite, so any other fragments can jam the face, and delay that by over 100 K.", "rev-vdW-DF2": 0.0, "optB88-vdW": 0.0}, {"member": "Ir(acac)3", "note": "With shared crowding, 0 K. The precursor's own deposition leaves 0 K of rev-vdW-DF2's window if its carbon can also become graphite with no barrier. At 375 °C rev-vdW-DF2 favours solid C after Ir(acac)3, by 0.80 eV an atom. The model keeps such atoms on top, for another dose to remove, so a real film may be less pure, or that solid. The precursor's carbon has no sink in the model's main runs, so any that stays shuts the face, and limits the growth by assumption. A lack of deposition by the precursor alone, or a window's upper end, is therefore no sign that it's stable. In the other limit, if its carbon can also become graphite with no barrier, which may be too easy, the precursor alone first goes on depositing at 225 °C in rev-vdW-DF2. Only bare C atoms and chains become graphite, so any other fragments can jam the face, and delay that by over 100 K. At 275 °C in optB88-vdW the cycles don't settle, but swing, and their mean is given. Such swings need the model's uniform layer, and may not be real.", "rev-vdW-DF2": 100.0, "optB88-vdW": 100.0, "RPBE": 0.0}, {"member": "Ir(cod)Cp", "note": "The precursor's carbon has no sink in the model's main runs, so any that stays shuts the face, and limits the growth by assumption. A lack of deposition by the precursor alone, or a window's upper end, is therefore no sign that it's stable. In the other limit, if its carbon can also become graphite with no barrier, which may be too easy, the precursor alone first goes on depositing at 450 °C in rev-vdW-DF2. Only bare C atoms and chains become graphite, so any other fragments can jam the face, and delay that by over 100 K. At 500 °C in r²SCAN+rVV10 the cycles don't settle, but swing, and their mean is given. Such swings need the model's uniform layer, and may not be real.", "rev-vdW-DF2": 0.0, "r²SCAN+rVV10": 0.0, "optB88-vdW": 0.0, "RPBE": 0.0}, {"member": "Ir(hfac)(CO)2", "note": "With shared crowding, 0 K. At 375 °C rev-vdW-DF2 favours solid C after Ir(hfac)(CO)2, by 0.83 eV an atom. The model keeps such atoms on top, for another dose to remove, so a real film may be less pure, or that solid. The precursor's carbon has no sink in the model's main runs, so any that stays shuts the face, and limits the growth by assumption. A lack of deposition by the precursor alone, or a window's upper end, is therefore no sign that it's stable. In the other limit, if its carbon can also become graphite with no barrier, which may be too easy, the precursor alone still stops up to 650 °C in rev-vdW-DF2. Other residues, or fragments that don't reach bare C, can still shut the face, so that is no sign of stability either.", "rev-vdW-DF2": 100.0, "optB88-vdW": 100.0, "RPBE": 0.0}, {"member": "IrCl(CO)3", "note": "The precursor's carbon has no sink in the model's main runs, so any that stays shuts the face, and limits the growth by assumption. A lack of deposition by the precursor alone, or a window's upper end, is therefore no sign that it's stable. In the other limit, if its carbon can also become graphite with no barrier, which may be too easy, the precursor alone first goes on depositing at 200 °C in rev-vdW-DF2. Only bare C atoms and chains become graphite, so any other fragments can jam the face, and delay that by over 100 K. IrCl3 (which is assumed to be as volatile as IrI3) leaves as fast as its vapour pressure in the model allows at 525 to 600 °C in rev-vdW-DF2; 575 to 650 °C in r²SCAN+rVV10; 550 to 650 °C in optB88-vdW. That rate is an upper bound, and the pressure can be several powers of ten off, so any etching, onset or end of growth there is unsure. At 200 to 250 °C in rev-vdW-DF2; 250 to 275 °C in r²SCAN+rVV10; 200 to 225 °C in optB88-vdW the face grows under a layer of IrCl3*, whose volatility is assumed and whose size is rough, so that growth may be false.", "rev-vdW-DF2": 0.0, "r²SCAN+rVV10": 0.0, "optB88-vdW": 0.0, "RPBE": 0.0}, {"member": "IrCl3", "note": "In rev-vdW-DF2, if it is as volatile as IrI3, IrCl3's dose is over 10,000 times its vapour pressure at 50 to 600 °C, so it would probably just condense there. The model doesn't let it, so any growth there may be false.", "rev-vdW-DF2": 0.0, "r²SCAN+rVV10": 0.0, "optB88-vdW": 0.0, "RPBE": 0.0}, {"member": "IrCp(CO)2", "note": "As the precursor lands, a ligand already lets go of much of its hold on the metal, so its binding includes that, and its first barriers aren't those of the whole molecule. Whether a search finds such a form is partly chance, and can make similar precursors' binding differ by over 2 eV. The precursor's carbon has no sink in the model's main runs, so any that stays shuts the face, and limits the growth by assumption. A lack of deposition by the precursor alone, or a window's upper end, is therefore no sign that it's stable. In the other limit, if its carbon can also become graphite with no barrier, which may be too easy, the precursor alone first goes on depositing at 450 °C in rev-vdW-DF2. Only bare C atoms and chains become graphite, so any other fragments can jam the face, and delay that by over 100 K.", "rev-vdW-DF2": 0.0, "r²SCAN+rVV10": 0.0, "optB88-vdW": 0.0, "RPBE": 0.0}, {"member": "IrF6", "note": "Up to 400 °C the film is etched as IrF4 in only some functionals (300 to 400 °C in RPBE), so that may be their error. Whether the film grows up to 400 °C in rev-vdW-DF2 is reversed if a metal atom can join or leave the film with one halogen, as at a kink.", "rev-vdW-DF2": 0.0, "r²SCAN+rVV10": 0.0, "optB88-vdW": 0.0, "RPBE": 0.0}, {"member": "IrH(CO)4", "note": "The precursor's carbon has no sink in the model's main runs, so any that stays shuts the face, and limits the growth by assumption. A lack of deposition by the precursor alone, or a window's upper end, is therefore no sign that it's stable. In the other limit, if its carbon can also become graphite with no barrier, which may be too easy, the precursor alone first goes on depositing at 75 °C in rev-vdW-DF2. Only bare C atoms and chains become graphite, so any other fragments can jam the face, and delay that by over 100 K.", "rev-vdW-DF2": 0.0, "r²SCAN+rVV10": 0.0, "optB88-vdW": 0.0, "RPBE": 0.0}, {"member": "IrH(PF3)4", "note": "With shared crowding, 100 K. Growth counts as self-limited at 400 to 425 °C in r²SCAN+rVV10, though it's unlimited at a lower temperature. Only thresholds tell the two apart, so it may still rise in step with the dose. ", "rev-vdW-DF2": 0.0, "r²SCAN+rVV10": 0.0, "optB88-vdW": 0.0, "RPBE": 0.0}]}]}